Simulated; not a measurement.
{"series": "Thermal ALD on Co(0001) from Co(iPr-amd)2", "what_changes": "the co-reactant", "about": "These values are gathered from the members' own records, and the series may have further members that aren't given here. A pair of members is compared in the methods that have both. The methods disagree on it if two put it in opposite orders, each by more than any stated margin, and it's otherwise too close to tell if one is within that margin. Signs are counted likewise. A percentage is null where the mean size is within the margin. Agreement between methods doesn't show that they're right.", "quantities": [{"quantity": "the lowest temperature at which the film grows, limited or not, in K", "methods_and_checks": ["Our own mean-field simulations of thermal ALD on one face of the film, every 25 °C from 50 to 650 °C, with rate constants from plane-wave DFT: rev-vdW-DF2's structures and vibrations, and each functional's single points. Doses are 10 Pa of the precursor for 2 s and 100 Pa of each co-reactant for 10 s. optB88-vdW is close kin to rev-vdW-DF2, and RPBE has no dispersion, which can give a molecule a false barrier to landing. The model has only the film's own surface and buries free carbon only where a quantity says so, so it can miss the decomposition that ends a real window. It assumes that by-products never return, so that an uphill cycle can run, that a dose of Si or B limits itself, and that just one layer of a compound film can react in a cycle, and mixes freely. It also assumes that H and a co-reactant's own species don't crowd the precursor's, though in DFT's layers they do. Many windows rest on that, so a note gives rev-vdW-DF2's value with shared crowding where it differs. Each cycle has its own list of steps, whose choice can change a carbon-bearing precursor's growth hundreds of times, and decide whether there is any. A full layer can jam, since a step's products need their whole size in it, which can give a false lack of growth. Growth can be very sensitive to those sizes: making one residue 7% smaller cut one cycle's a hundredfold, and giving fragments that differ only in H their own sizes, in place of one, moved some onsets by over 200 K, in several functionals alike. Growth counts as the film's where it's near its composition, the precursor doesn't go on depositing with its residues, and no one foreign solid stays favoured, with over one atom a nm² of its foreign elements on the face, through all the doses (in unlimited growth, the precursor's) of the last cycle, or of most of the last ones where they swing. One usually is after some dose, so a real film may be impure. Growth doesn't count as self-limited where a longer dose of the precursor, or of a co-reactant with Al or Zn, was found to raise the deposit steeply, to several layers. All four functionals put every checked deposition from a halide, a carbonyl or RuO4 too far uphill, by about half of its enthalpy's mean size, so a lack of growth, or etching, may be false even where they agree. This model missed our pass mark against published processes (70% of each outcome right, and temperatures within 50 K, better than guessing their median and 75% in order). So did an earlier version, whose cases guided its changes. It ran at its own doses, on flat faces, and is fitted to no case, but wasn't built blind to any. Growth counted, self-limited or not, at any temperature that the paper tried, unless one foreign solid stayed favoured. The figures are rev-vdW-DF2's. Its new cases are too few for a pass. Of 6 processes that grew the metal, it grew it in 3, but all of those are just old cases with one more dose. In 6 that grew an oxide or a nitride, it grew no metal, but nothing else either. For 7 precursors, its temperatures of decomposition were a mean 219 K from the published ones (42% of the absolute temperature; +162 K with its sign), or 120 K (23%; +40 K) if their carbon can become graphite, against 85 K for guessing their median. Many of the published ones are only upper bounds, and one is disputed. On the old cases, which are no test of the changes, it grew the metal in 19 of the 24 that did (RPBE in 4, and rev-vdW-DF2 in 2 if every adsorbate crowds every other), and wrongly in 3 of the 11 that didn't. It was off by 78 K (16%; +58 K) in 18 lowest reported temperatures of growth, against 47 K for guessing, and by 267 K (50%; +255 K) in 8 of decomposition, or 126 K (24%; +37 K) with graphite, against 86 K. Temperatures outside 50 to 650 °C count as those ends, and without graphite 9 of the 15 precursors didn't decompose below 650 °C. Most of the processes that grew the metal burn the ligands of Ru, Rh or Ir, and none confirms the model's growth from a chloride, or of a silicide or an aluminide. The model also missed our pass mark on published processes for Co, Cu, Ni, Pt, W and four nitrides, with no silicide or aluminide among them. They were listed beforehand, but the model was then changed after runs on closely related cycles, and a few weren't calculated. In rev-vdW-DF2 it grew the metal in 13 of 15 that did (7 if every adsorbate crowds every other, and 4 in RPBE), though two of those were only a Cu precursor's own decomposition. The count stayed at 13 until more of nitrogen's steps were added, which made it 14, but that came after these results had been seen, so the gain is no test. It grew the metal in just 2 of 12 more that had been set aside as poorer tests. It grew a conducting nitride in 2 of 10 that did, and only from 450 °C. Of 28 that gave an oxide, another nitride or nothing, it wrongly grew the conductor in 11 (4 with that crowding), and nothing in 14. With O₂ or O₃ as the only co-reactant, all 12 processes of Co, Cu, Ni and W really gave oxides, but it gave the metal in 7. It was off by a mean 122 K (23% of the absolute temperature; +89 K with its sign) in 11 lowest reported temperatures of growth, most of all on the nitrides, against 79 K for guessing their median. In 11 temperatures of decomposition, many only bounds and none on Cu or Ni, it was off by 264 K (51%; +264 K), or 135 K (26%; +84 K) with graphite, against 66 K. Those figures count as 650 °C the 2 that didn't grow below that, and the 7 that didn't decompose (1 with graphite)."], "members": [{"member": "(CH3)2NNH2", "note": "None up to 923 K in rev-vdW-DF2, r²SCAN+rVV10, optB88-vdW and RPBE. As the precursor lands, a ligand already lets go of much of its hold on the metal, so its binding includes that, and its first barriers aren't those of the whole molecule. Whether a search finds such a form is partly chance, and can make similar precursors' binding differ by over 2 eV. The precursor's carbon has no sink in the model's main runs, so any that stays shuts the face, and limits the growth by assumption. A lack of deposition by the precursor alone, or a window's upper end, is therefore no sign that it's stable. In the other limit, if its carbon can also become graphite with no barrier, which may be too easy, the precursor alone first goes on depositing at 375 °C in rev-vdW-DF2. Only bare C atoms and chains become graphite, so any other fragments can jam the face, and delay that by over 100 K. Each functional takes free Co(iPr-amd)2 at its own lowest spin, with 1 unpaired electron in rev-vdW-DF2, but 3 in r²SCAN+rVV10 and 3 in RPBE. On the face they all began from rev-vdW-DF2's spin, so one that favours another may bind it too weakly, by up to several tenths of an eV. Near or below the simulated amounts of C*, DFT's layers rebuild the face or react, so their saturation is unsure, and a real face may go on reacting."}, {"member": "(CH3)3CNH2", "note": "None up to 923 K in rev-vdW-DF2, r²SCAN+rVV10, optB88-vdW and RPBE. As the precursor lands, a ligand already lets go of much of its hold on the metal, so its binding includes that, and its first barriers aren't those of the whole molecule. Whether a search finds such a form is partly chance, and can make similar precursors' binding differ by over 2 eV. The precursor's carbon has no sink in the model's main runs, so any that stays shuts the face, and limits the growth by assumption. A lack of deposition by the precursor alone, or a window's upper end, is therefore no sign that it's stable. In the other limit, if its carbon can also become graphite with no barrier, which may be too easy, the precursor alone first goes on depositing at 375 °C in rev-vdW-DF2. Only bare C atoms and chains become graphite, so any other fragments can jam the face, and delay that by over 100 K. Each functional takes free Co(iPr-amd)2 at its own lowest spin, with 1 unpaired electron in rev-vdW-DF2, but 3 in r²SCAN+rVV10 and 3 in RPBE. On the face they all began from rev-vdW-DF2's spin, so one that favours another may bind it too weakly, by up to several tenths of an eV. Near or below the simulated amounts of C*, DFT's layers rebuild the face or react, so their saturation is unsure, and a real face may go on reacting."}, {"member": "Al(CH3)3", "note": "None up to 923 K in rev-vdW-DF2, r²SCAN+rVV10, optB88-vdW and RPBE. As the precursor lands, a ligand already lets go of much of its hold on the metal, so its binding includes that, and its first barriers aren't those of the whole molecule. Whether a search finds such a form is partly chance, and can make similar precursors' binding differ by over 2 eV. The precursor's carbon has no sink in the model's main runs, so any that stays shuts the face, and limits the growth by assumption. A lack of deposition by the precursor alone, or a window's upper end, is therefore no sign that it's stable. In the other limit, if its carbon can also become graphite with no barrier, which may be too easy, the precursor alone first goes on depositing at 375 °C in rev-vdW-DF2. Only bare C atoms and chains become graphite, so any other fragments can jam the face, and delay that by over 100 K. Each functional takes free Co(iPr-amd)2 at its own lowest spin, with 1 unpaired electron in rev-vdW-DF2, but 3 in r²SCAN+rVV10 and 3 in RPBE. On the face they all began from rev-vdW-DF2's spin, so one that favours another may bind it too weakly, by up to several tenths of an eV. Near or below the simulated amounts of C*, DFT's layers rebuild the face or react, so their saturation is unsure, and a real face may go on reacting."}, {"member": "AlH3(N(CH3)3)", "note": "None up to 923 K in rev-vdW-DF2, r²SCAN+rVV10, optB88-vdW and RPBE. As the precursor lands, a ligand already lets go of much of its hold on the metal, so its binding includes that, and its first barriers aren't those of the whole molecule. Whether a search finds such a form is partly chance, and can make similar precursors' binding differ by over 2 eV. The precursor's carbon has no sink in the model's main runs, so any that stays shuts the face, and limits the growth by assumption. A lack of deposition by the precursor alone, or a window's upper end, is therefore no sign that it's stable. In the other limit, if its carbon can also become graphite with no barrier, which may be too easy, the precursor alone first goes on depositing at 375 °C in rev-vdW-DF2. Only bare C atoms and chains become graphite, so any other fragments can jam the face, and delay that by over 100 K. Each functional takes free Co(iPr-amd)2 at its own lowest spin, with 1 unpaired electron in rev-vdW-DF2, but 3 in r²SCAN+rVV10 and 3 in RPBE. On the face they all began from rev-vdW-DF2's spin, so one that favours another may bind it too weakly, by up to several tenths of an eV. Near or below the simulated amounts of C*, DFT's layers rebuild the face or react, so their saturation is unsure, and a real face may go on reacting."}, {"member": "B2H6", "note": "None up to 923 K in rev-vdW-DF2, r²SCAN+rVV10, optB88-vdW and RPBE. As the precursor lands, a ligand already lets go of much of its hold on the metal, so its binding includes that, and its first barriers aren't those of the whole molecule. Whether a search finds such a form is partly chance, and can make similar precursors' binding differ by over 2 eV. The precursor's carbon has no sink in the model's main runs, so any that stays shuts the face, and limits the growth by assumption. A lack of deposition by the precursor alone, or a window's upper end, is therefore no sign that it's stable. In the other limit, if its carbon can also become graphite with no barrier, which may be too easy, the precursor alone first goes on depositing at 375 °C in rev-vdW-DF2. Only bare C atoms and chains become graphite, so any other fragments can jam the face, and delay that by over 100 K. Each functional takes free Co(iPr-amd)2 at its own lowest spin, with 1 unpaired electron in rev-vdW-DF2, but 3 in r²SCAN+rVV10 and 3 in RPBE. On the face they all began from rev-vdW-DF2's spin, so one that favours another may bind it too weakly, by up to several tenths of an eV. Near or below the simulated amounts of B* and C*, DFT's layers rebuild the face or react, so their saturation is unsure, and a real face may go on reacting."}, {"member": "CH3CH(CH3)OH", "note": "None up to 923 K in rev-vdW-DF2, r²SCAN+rVV10, optB88-vdW and RPBE. With no Hubbard U, rev-vdW-DF2 forms CoO from its elements with a static energy of -1.58 eV, 32% less in size than r²SCAN+rVV10's -2.33, so it may miss an oxide. As the precursor lands, a ligand already lets go of much of its hold on the metal, so its binding includes that, and its first barriers aren't those of the whole molecule. Whether a search finds such a form is partly chance, and can make similar precursors' binding differ by over 2 eV. The precursor's carbon has no sink in the model's main runs, so any that stays shuts the face, and limits the growth by assumption. A lack of deposition by the precursor alone, or a window's upper end, is therefore no sign that it's stable. In the other limit, if its carbon can also become graphite with no barrier, which may be too easy, the precursor alone first goes on depositing at 375 °C in rev-vdW-DF2. Only bare C atoms and chains become graphite, so any other fragments can jam the face, and delay that by over 100 K. Each functional takes free Co(iPr-amd)2 at its own lowest spin, with 1 unpaired electron in rev-vdW-DF2, but 3 in r²SCAN+rVV10 and 3 in RPBE. On the face they all began from rev-vdW-DF2's spin, so one that favours another may bind it too weakly, by up to several tenths of an eV. Near or below the simulated amounts of C*, DFT's layers rebuild the face or react, so their saturation is unsure, and a real face may go on reacting."}, {"member": "CH3CH2I and then H2", "note": "None up to 923 K in RPBE. With shared crowding, 748 K. The cycles already deposit from 498 K in rev-vdW-DF2 (solid C) and 423 K in r²SCAN+rVV10 (solid C), and only the favouring of that solid keeps this from counting. How much of it would form wasn't calculated. At 350 °C rev-vdW-DF2 favours solid C after Co(iPr-amd)2, by 0.70 eV an atom; and C after CH3CH2I, by 0.96 eV an atom. The model keeps such atoms on top, for another dose to remove, so a real film may be less pure, or that solid. As the precursor lands, a ligand already lets go of much of its hold on the metal, so its binding includes that, and its first barriers aren't those of the whole molecule. Whether a search finds such a form is partly chance, and can make similar precursors' binding differ by over 2 eV. The precursor's carbon has no sink in the model's main runs, so any that stays shuts the face, and limits the growth by assumption. A lack of deposition by the precursor alone, or a window's upper end, is therefore no sign that it's stable. In the other limit, if its carbon can also become graphite with no barrier, which may be too easy, the precursor alone first goes on depositing at 375 °C in rev-vdW-DF2. Only bare C atoms and chains become graphite, so any other fragments can jam the face, and delay that by over 100 K. Each functional takes free Co(iPr-amd)2 at its own lowest spin, with 1 unpaired electron in rev-vdW-DF2, but 3 in r²SCAN+rVV10 and 3 in RPBE. On the face they all began from rev-vdW-DF2's spin, so one that favours another may bind it too weakly, by up to several tenths of an eV. Up to 400 °C the film is etched as CoI2 in only some functionals (350 to 400 °C in RPBE), so that may be their error. Near or below the simulated amounts of C*, DFT's layers rebuild the face or react, so their saturation is unsure, and a real face may go on reacting.", "rev-vdW-DF2": 573.0, "r²SCAN+rVV10": 573.0, "optB88-vdW": 498.0}, {"member": "CH3CH2OH", "note": "None up to 923 K in rev-vdW-DF2, r²SCAN+rVV10, optB88-vdW and RPBE. With no Hubbard U, rev-vdW-DF2 forms CoO from its elements with a static energy of -1.58 eV, 32% less in size than r²SCAN+rVV10's -2.33, so it may miss an oxide. As the precursor lands, a ligand already lets go of much of its hold on the metal, so its binding includes that, and its first barriers aren't those of the whole molecule. Whether a search finds such a form is partly chance, and can make similar precursors' binding differ by over 2 eV. The precursor's carbon has no sink in the model's main runs, so any that stays shuts the face, and limits the growth by assumption. A lack of deposition by the precursor alone, or a window's upper end, is therefore no sign that it's stable. In the other limit, if its carbon can also become graphite with no barrier, which may be too easy, the precursor alone first goes on depositing at 375 °C in rev-vdW-DF2. Only bare C atoms and chains become graphite, so any other fragments can jam the face, and delay that by over 100 K. Each functional takes free Co(iPr-amd)2 at its own lowest spin, with 1 unpaired electron in rev-vdW-DF2, but 3 in r²SCAN+rVV10 and 3 in RPBE. On the face they all began from rev-vdW-DF2's spin, so one that favours another may bind it too weakly, by up to several tenths of an eV. Near or below the simulated amounts of C*, DFT's layers rebuild the face or react, so their saturation is unsure, and a real face may go on reacting."}, {"member": "CH3OH", "note": "None up to 923 K in rev-vdW-DF2, r²SCAN+rVV10, optB88-vdW and RPBE. With no Hubbard U, rev-vdW-DF2 forms CoO from its elements with a static energy of -1.58 eV, 32% less in size than r²SCAN+rVV10's -2.33, so it may miss an oxide. As the precursor lands, a ligand already lets go of much of its hold on the metal, so its binding includes that, and its first barriers aren't those of the whole molecule. Whether a search finds such a form is partly chance, and can make similar precursors' binding differ by over 2 eV. The precursor's carbon has no sink in the model's main runs, so any that stays shuts the face, and limits the growth by assumption. A lack of deposition by the precursor alone, or a window's upper end, is therefore no sign that it's stable. In the other limit, if its carbon can also become graphite with no barrier, which may be too easy, the precursor alone first goes on depositing at 375 °C in rev-vdW-DF2. Only bare C atoms and chains become graphite, so any other fragments can jam the face, and delay that by over 100 K. Each functional takes free Co(iPr-amd)2 at its own lowest spin, with 1 unpaired electron in rev-vdW-DF2, but 3 in r²SCAN+rVV10 and 3 in RPBE. On the face they all began from rev-vdW-DF2's spin, so one that favours another may bind it too weakly, by up to several tenths of an eV. Near or below the simulated amounts of C*, DFT's layers rebuild the face or react, so their saturation is unsure, and a real face may go on reacting."}, {"member": "H2", "note": "None up to 923 K in RPBE. With shared crowding, 523 K. The cycles already deposit from 448 K in r²SCAN+rVV10 (solid C), and only the favouring of that solid keeps this from counting. How much of it would form wasn't calculated. At 350 °C rev-vdW-DF2 favours solid C after Co(iPr-amd)2, by 0.70 eV an atom. The model keeps such atoms on top, for another dose to remove, so a real film may be less pure, or that solid. As the precursor lands, a ligand already lets go of much of its hold on the metal, so its binding includes that, and its first barriers aren't those of the whole molecule. Whether a search finds such a form is partly chance, and can make similar precursors' binding differ by over 2 eV. The precursor's carbon has no sink in the model's main runs, so any that stays shuts the face, and limits the growth by assumption. A lack of deposition by the precursor alone, or a window's upper end, is therefore no sign that it's stable. In the other limit, if its carbon can also become graphite with no barrier, which may be too easy, the precursor alone first goes on depositing at 375 °C in rev-vdW-DF2. Only bare C atoms and chains become graphite, so any other fragments can jam the face, and delay that by over 100 K. Each functional takes free Co(iPr-amd)2 at its own lowest spin, with 1 unpaired electron in rev-vdW-DF2, but 3 in r²SCAN+rVV10 and 3 in RPBE. On the face they all began from rev-vdW-DF2's spin, so one that favours another may bind it too weakly, by up to several tenths of an eV. Near or below the simulated amounts of C*, DFT's layers rebuild the face or react, so their saturation is unsure, and a real face may go on reacting.", "rev-vdW-DF2": 573.0, "r²SCAN+rVV10": 573.0, "optB88-vdW": 548.0}, {"member": "H2O", "note": "None up to 923 K in RPBE. With shared crowding, none. The cycles already deposit from 523 K in r²SCAN+rVV10 (solid C), and only the favouring of that solid keeps this from counting. How much of it would form wasn't calculated. At 375 °C rev-vdW-DF2 favours solid C after Co(iPr-amd)2, by 0.70 eV an atom; and Co3O4 after H2O, by 0.30 eV an atom. The model keeps such atoms on top, for another dose to remove, so a real film may be less pure, or that solid. With no Hubbard U, rev-vdW-DF2 forms CoO from its elements with a static energy of -1.58 eV, 32% less in size than r²SCAN+rVV10's -2.33, so it may miss an oxide. As the precursor lands, a ligand already lets go of much of its hold on the metal, so its binding includes that, and its first barriers aren't those of the whole molecule. Whether a search finds such a form is partly chance, and can make similar precursors' binding differ by over 2 eV. The precursor's carbon has no sink in the model's main runs, so any that stays shuts the face, and limits the growth by assumption. A lack of deposition by the precursor alone, or a window's upper end, is therefore no sign that it's stable. In the other limit, if its carbon can also become graphite with no barrier, which may be too easy, the precursor alone first goes on depositing at 375 °C in rev-vdW-DF2. Only bare C atoms and chains become graphite, so any other fragments can jam the face, and delay that by over 100 K. Each functional takes free Co(iPr-amd)2 at its own lowest spin, with 1 unpaired electron in rev-vdW-DF2, but 3 in r²SCAN+rVV10 and 3 in RPBE. On the face they all began from rev-vdW-DF2's spin, so one that favours another may bind it too weakly, by up to several tenths of an eV. Near or below the simulated amounts of C*, DFT's layers rebuild the face or react, so their saturation is unsure, and a real face may go on reacting.", "rev-vdW-DF2": 623.0, "r²SCAN+rVV10": 598.0, "optB88-vdW": 623.0}, {"member": "H2O2", "note": "None up to 923 K in RPBE. With shared crowding, none. The cycles already deposit from 498 K in r²SCAN+rVV10 (solid C), and only the favouring of that solid keeps this from counting. How much of it would form wasn't calculated. At 375 °C rev-vdW-DF2 favours solid C after Co(iPr-amd)2, by 0.70 eV an atom; and Co3O4 after H2O2, by 0.20 eV an atom. The model keeps such atoms on top, for another dose to remove, so a real film may be less pure, or that solid. With no Hubbard U, rev-vdW-DF2 forms CoO from its elements with a static energy of -1.58 eV, 32% less in size than r²SCAN+rVV10's -2.33, so it may miss an oxide. As the precursor lands, a ligand already lets go of much of its hold on the metal, so its binding includes that, and its first barriers aren't those of the whole molecule. Whether a search finds such a form is partly chance, and can make similar precursors' binding differ by over 2 eV. The precursor's carbon has no sink in the model's main runs, so any that stays shuts the face, and limits the growth by assumption. A lack of deposition by the precursor alone, or a window's upper end, is therefore no sign that it's stable. In the other limit, if its carbon can also become graphite with no barrier, which may be too easy, the precursor alone first goes on depositing at 375 °C in rev-vdW-DF2. Only bare C atoms and chains become graphite, so any other fragments can jam the face, and delay that by over 100 K. Each functional takes free Co(iPr-amd)2 at its own lowest spin, with 1 unpaired electron in rev-vdW-DF2, but 3 in r²SCAN+rVV10 and 3 in RPBE. On the face they all began from rev-vdW-DF2's spin, so one that favours another may bind it too weakly, by up to several tenths of an eV. At 325 °C in rev-vdW-DF2 the cycles don't settle, but swing, and their mean is given. Such swings need the model's uniform layer, and may not be real. Near or below the simulated amounts of C*, DFT's layers rebuild the face or react, so their saturation is unsure, and a real face may go on reacting.", "rev-vdW-DF2": 623.0, "r²SCAN+rVV10": 598.0, "optB88-vdW": 623.0}, {"member": "HCHO", "note": "None up to 923 K in rev-vdW-DF2, r²SCAN+rVV10, optB88-vdW and RPBE. The cycles already deposit from 698 K in rev-vdW-DF2 (solid C), 873 K in r²SCAN+rVV10 (solid C) and 698 K in optB88-vdW (solid C), and only the favouring of that solid keeps this from counting. How much of it would form wasn't calculated. With no Hubbard U, rev-vdW-DF2 forms CoO from its elements with a static energy of -1.58 eV, 32% less in size than r²SCAN+rVV10's -2.33, so it may miss an oxide. As the precursor lands, a ligand already lets go of much of its hold on the metal, so its binding includes that, and its first barriers aren't those of the whole molecule. Whether a search finds such a form is partly chance, and can make similar precursors' binding differ by over 2 eV. The precursor's carbon has no sink in the model's main runs, so any that stays shuts the face, and limits the growth by assumption. A lack of deposition by the precursor alone, or a window's upper end, is therefore no sign that it's stable. In the other limit, if its carbon can also become graphite with no barrier, which may be too easy, the precursor alone first goes on depositing at 375 °C in rev-vdW-DF2. Only bare C atoms and chains become graphite, so any other fragments can jam the face, and delay that by over 100 K. Each functional takes free Co(iPr-amd)2 at its own lowest spin, with 1 unpaired electron in rev-vdW-DF2, but 3 in r²SCAN+rVV10 and 3 in RPBE. On the face they all began from rev-vdW-DF2's spin, so one that favours another may bind it too weakly, by up to several tenths of an eV. Near or below the simulated amounts of C*, DFT's layers rebuild the face or react, so their saturation is unsure, and a real face may go on reacting."}, {"member": "HCOOH", "note": "None up to 923 K in RPBE. With shared crowding, none. The cycles already deposit from 523 K in rev-vdW-DF2 (solid C), 523 K in r²SCAN+rVV10 (solid C) and 523 K in optB88-vdW (solid C), and only the favouring of that solid keeps this from counting. How much of it would form wasn't calculated. At 375 °C rev-vdW-DF2 favours solid C after Co(iPr-amd)2, by 0.70 eV an atom. The model keeps such atoms on top, for another dose to remove, so a real film may be less pure, or that solid. With no Hubbard U, rev-vdW-DF2 forms CoO from its elements with a static energy of -1.58 eV, 32% less in size than r²SCAN+rVV10's -2.33, so it may miss an oxide. As the precursor lands, a ligand already lets go of much of its hold on the metal, so its binding includes that, and its first barriers aren't those of the whole molecule. Whether a search finds such a form is partly chance, and can make similar precursors' binding differ by over 2 eV. The precursor's carbon has no sink in the model's main runs, so any that stays shuts the face, and limits the growth by assumption. A lack of deposition by the precursor alone, or a window's upper end, is therefore no sign that it's stable. In the other limit, if its carbon can also become graphite with no barrier, which may be too easy, the precursor alone first goes on depositing at 375 °C in rev-vdW-DF2. Only bare C atoms and chains become graphite, so any other fragments can jam the face, and delay that by over 100 K. Each functional takes free Co(iPr-amd)2 at its own lowest spin, with 1 unpaired electron in rev-vdW-DF2, but 3 in r²SCAN+rVV10 and 3 in RPBE. On the face they all began from rev-vdW-DF2's spin, so one that favours another may bind it too weakly, by up to several tenths of an eV. Near or below the simulated amounts of C*, DFT's layers rebuild the face or react, so their saturation is unsure, and a real face may go on reacting.", "rev-vdW-DF2": 598.0, "r²SCAN+rVV10": 723.0, "optB88-vdW": 573.0}, {"member": "HI and then H2", "note": "None up to 923 K in RPBE. With shared crowding, 848 K. The cycles already deposit from 423 K in r²SCAN+rVV10 (solid C), and only the favouring of that solid keeps this from counting. How much of it would form wasn't calculated. At 325 °C rev-vdW-DF2 favours solid C after Co(iPr-amd)2, by 0.70 eV an atom; and C after HI, by 0.58 eV an atom. The model keeps such atoms on top, for another dose to remove, so a real film may be less pure, or that solid. As the precursor lands, a ligand already lets go of much of its hold on the metal, so its binding includes that, and its first barriers aren't those of the whole molecule. Whether a search finds such a form is partly chance, and can make similar precursors' binding differ by over 2 eV. The precursor's carbon has no sink in the model's main runs, so any that stays shuts the face, and limits the growth by assumption. A lack of deposition by the precursor alone, or a window's upper end, is therefore no sign that it's stable. In the other limit, if its carbon can also become graphite with no barrier, which may be too easy, the precursor alone first goes on depositing at 375 °C in rev-vdW-DF2. Only bare C atoms and chains become graphite, so any other fragments can jam the face, and delay that by over 100 K. Each functional takes free Co(iPr-amd)2 at its own lowest spin, with 1 unpaired electron in rev-vdW-DF2, but 3 in r²SCAN+rVV10 and 3 in RPBE. On the face they all began from rev-vdW-DF2's spin, so one that favours another may bind it too weakly, by up to several tenths of an eV. Up to 400 °C the film is etched as CoI2 in only some functionals (350 to 400 °C in r²SCAN+rVV10; 250 to 400 °C in RPBE), so that may be their error. Near or below the simulated amounts of C*, DFT's layers rebuild the face or react, so their saturation is unsure, and a real face may go on reacting.", "rev-vdW-DF2": 523.0, "r²SCAN+rVV10": 573.0, "optB88-vdW": 523.0}, {"member": "N2O", "note": "None up to 923 K in RPBE. With shared crowding, none. The cycles already deposit from 523 K in rev-vdW-DF2 (solid C), 498 K in r²SCAN+rVV10 (solid C) and 523 K in optB88-vdW (solid C), and only the favouring of that solid keeps this from counting. How much of it would form wasn't calculated. At 350 °C rev-vdW-DF2 favours solid C after Co(iPr-amd)2, by 0.72 eV an atom; and Co3O4 after N2O, by 0.19 eV an atom. The model keeps such atoms on top, for another dose to remove, so a real film may be less pure, or that solid. With no Hubbard U, rev-vdW-DF2 forms CoO from its elements with a static energy of -1.58 eV, 32% less in size than r²SCAN+rVV10's -2.33, so it may miss an oxide. As the precursor lands, a ligand already lets go of much of its hold on the metal, so its binding includes that, and its first barriers aren't those of the whole molecule. Whether a search finds such a form is partly chance, and can make similar precursors' binding differ by over 2 eV. The precursor's carbon has no sink in the model's main runs, so any that stays shuts the face, and limits the growth by assumption. A lack of deposition by the precursor alone, or a window's upper end, is therefore no sign that it's stable. In the other limit, if its carbon can also become graphite with no barrier, which may be too easy, the precursor alone first goes on depositing at 375 °C in rev-vdW-DF2. Only bare C atoms and chains become graphite, so any other fragments can jam the face, and delay that by over 100 K. Each functional takes free Co(iPr-amd)2 at its own lowest spin, with 1 unpaired electron in rev-vdW-DF2, but 3 in r²SCAN+rVV10 and 3 in RPBE. On the face they all began from rev-vdW-DF2's spin, so one that favours another may bind it too weakly, by up to several tenths of an eV. Near or below the simulated amounts of C*, DFT's layers rebuild the face or react, so their saturation is unsure, and a real face may go on reacting.", "rev-vdW-DF2": 573.0, "r²SCAN+rVV10": 573.0, "optB88-vdW": 548.0}, {"member": "NH3", "note": "None up to 923 K in RPBE. With shared crowding, 648 K. The cycles already deposit from 523 K in rev-vdW-DF2 (solid C), 523 K in r²SCAN+rVV10 (solid C) and 498 K in optB88-vdW (solid C), and only the favouring of that solid keeps this from counting. How much of it would form wasn't calculated. At 375 °C rev-vdW-DF2 favours solid C after Co(iPr-amd)2, by 0.71 eV an atom. The model keeps such atoms on top, for another dose to remove, so a real film may be less pure, or that solid. As the precursor lands, a ligand already lets go of much of its hold on the metal, so its binding includes that, and its first barriers aren't those of the whole molecule. Whether a search finds such a form is partly chance, and can make similar precursors' binding differ by over 2 eV. The precursor's carbon has no sink in the model's main runs, so any that stays shuts the face, and limits the growth by assumption. A lack of deposition by the precursor alone, or a window's upper end, is therefore no sign that it's stable. In the other limit, if its carbon can also become graphite with no barrier, which may be too easy, the precursor alone first goes on depositing at 375 °C in rev-vdW-DF2. Only bare C atoms and chains become graphite, so any other fragments can jam the face, and delay that by over 100 K. Each functional takes free Co(iPr-amd)2 at its own lowest spin, with 1 unpaired electron in rev-vdW-DF2, but 3 in r²SCAN+rVV10 and 3 in RPBE. On the face they all began from rev-vdW-DF2's spin, so one that favours another may bind it too weakly, by up to several tenths of an eV. Near or below the simulated amounts of C*, DFT's layers rebuild the face or react, so their saturation is unsure, and a real face may go on reacting.", "rev-vdW-DF2": 623.0, "r²SCAN+rVV10": 623.0, "optB88-vdW": 598.0}, {"member": "NH3 and then H2", "note": "None up to 923 K in RPBE. With shared crowding, 623 K. The cycles already deposit from 448 K in rev-vdW-DF2 (solid C), 398 K in r²SCAN+rVV10 (solid C) and 398 K in optB88-vdW (solid C), and only the favouring of that solid keeps this from counting. How much of it would form wasn't calculated. At 350 °C rev-vdW-DF2 favours solid C after Co(iPr-amd)2, by 0.72 eV an atom. The model keeps such atoms on top, for another dose to remove, so a real film may be less pure, or that solid. As the precursor lands, a ligand already lets go of much of its hold on the metal, so its binding includes that, and its first barriers aren't those of the whole molecule. Whether a search finds such a form is partly chance, and can make similar precursors' binding differ by over 2 eV. The precursor's carbon has no sink in the model's main runs, so any that stays shuts the face, and limits the growth by assumption. A lack of deposition by the precursor alone, or a window's upper end, is therefore no sign that it's stable. In the other limit, if its carbon can also become graphite with no barrier, which may be too easy, the precursor alone first goes on depositing at 375 °C in rev-vdW-DF2. Only bare C atoms and chains become graphite, so any other fragments can jam the face, and delay that by over 100 K. Each functional takes free Co(iPr-amd)2 at its own lowest spin, with 1 unpaired electron in rev-vdW-DF2, but 3 in r²SCAN+rVV10 and 3 in RPBE. On the face they all began from rev-vdW-DF2's spin, so one that favours another may bind it too weakly, by up to several tenths of an eV. Near or below the simulated amounts of C*, DFT's layers rebuild the face or react, so their saturation is unsure, and a real face may go on reacting.", "rev-vdW-DF2": 548.0, "r²SCAN+rVV10": 548.0, "optB88-vdW": 523.0}, {"member": "O2", "note": "None up to 923 K in RPBE. With shared crowding, none. The cycles already deposit from 573 K in r²SCAN+rVV10 (solid Co3O4), and only the favouring of that solid keeps this from counting. How much of it would form wasn't calculated. At 375 °C rev-vdW-DF2 favours solid C after Co(iPr-amd)2, by 0.69 eV an atom; and Co3O4 after O2, by 0.67 eV an atom. The model keeps such atoms on top, for another dose to remove, so a real film may be less pure, or that solid. With O2 or O3 alone, all 12 checked published processes of Co, Cu, Ni and W gave oxides, which can't grow in these cycles, so the growth of metallic Co is probably false. With no Hubbard U, rev-vdW-DF2 forms CoO from its elements with a static energy of -1.58 eV, 32% less in size than r²SCAN+rVV10's -2.33, so it may miss an oxide. As the precursor lands, a ligand already lets go of much of its hold on the metal, so its binding includes that, and its first barriers aren't those of the whole molecule. Whether a search finds such a form is partly chance, and can make similar precursors' binding differ by over 2 eV. The precursor's carbon has no sink in the model's main runs, so any that stays shuts the face, and limits the growth by assumption. A lack of deposition by the precursor alone, or a window's upper end, is therefore no sign that it's stable. In the other limit, if its carbon can also become graphite with no barrier, which may be too easy, the precursor alone first goes on depositing at 375 °C in rev-vdW-DF2. Only bare C atoms and chains become graphite, so any other fragments can jam the face, and delay that by over 100 K. CoO leaves as fast as its vapour pressure in the model allows at 650 °C in RPBE. That rate is an upper bound, and the pressure can be several powers of ten off, so any etching, onset or end of growth there is unsure. Each functional takes free Co(iPr-amd)2 at its own lowest spin, with 1 unpaired electron in rev-vdW-DF2, but 3 in r²SCAN+rVV10 and 3 in RPBE. On the face they all began from rev-vdW-DF2's spin, so one that favours another may bind it too weakly, by up to several tenths of an eV. Near or below the simulated amounts of C*, DFT's layers rebuild the face or react, so their saturation is unsure, and a real face may go on reacting.", "rev-vdW-DF2": 623.0, "r²SCAN+rVV10": 598.0, "optB88-vdW": 623.0}, {"member": "O2 and then CH3OH", "note": "None up to 923 K in RPBE. With shared crowding, none. At 375 °C rev-vdW-DF2 favours solid C after Co(iPr-amd)2, by 0.71 eV an atom; and Co3O4 after O2, by 0.67 eV an atom; and C after CH3OH, by 0.52 eV an atom. The model keeps such atoms on top, for another dose to remove, so a real film may be less pure, or that solid. With no Hubbard U, rev-vdW-DF2 forms CoO from its elements with a static energy of -1.58 eV, 32% less in size than r²SCAN+rVV10's -2.33, so it may miss an oxide. As the precursor lands, a ligand already lets go of much of its hold on the metal, so its binding includes that, and its first barriers aren't those of the whole molecule. Whether a search finds such a form is partly chance, and can make similar precursors' binding differ by over 2 eV. The precursor's carbon has no sink in the model's main runs, so any that stays shuts the face, and limits the growth by assumption. A lack of deposition by the precursor alone, or a window's upper end, is therefore no sign that it's stable. In the other limit, if its carbon can also become graphite with no barrier, which may be too easy, the precursor alone first goes on depositing at 375 °C in rev-vdW-DF2. Only bare C atoms and chains become graphite, so any other fragments can jam the face, and delay that by over 100 K. CoO leaves as fast as its vapour pressure in the model allows at 650 °C in RPBE. That rate is an upper bound, and the pressure can be several powers of ten off, so any etching, onset or end of growth there is unsure. Each functional takes free Co(iPr-amd)2 at its own lowest spin, with 1 unpaired electron in rev-vdW-DF2, but 3 in r²SCAN+rVV10 and 3 in RPBE. On the face they all began from rev-vdW-DF2's spin, so one that favours another may bind it too weakly, by up to several tenths of an eV. Near or below the simulated amounts of C*, DFT's layers rebuild the face or react, so their saturation is unsure, and a real face may go on reacting.", "rev-vdW-DF2": 598.0, "r²SCAN+rVV10": 498.0, "optB88-vdW": 573.0}, {"member": "O2 and then H2", "note": "None up to 923 K in RPBE. With shared crowding, 548 K. The cycles already deposit from 423 K in r²SCAN+rVV10 (solid C), and only the favouring of that solid keeps this from counting. How much of it would form wasn't calculated. At 375 °C rev-vdW-DF2 favours solid C after Co(iPr-amd)2, by 0.70 eV an atom; and Co3O4 after O2, by 0.67 eV an atom. The model keeps such atoms on top, for another dose to remove, so a real film may be less pure, or that solid. With no Hubbard U, rev-vdW-DF2 forms CoO from its elements with a static energy of -1.58 eV, 32% less in size than r²SCAN+rVV10's -2.33, so it may miss an oxide. As the precursor lands, a ligand already lets go of much of its hold on the metal, so its binding includes that, and its first barriers aren't those of the whole molecule. Whether a search finds such a form is partly chance, and can make similar precursors' binding differ by over 2 eV. The precursor's carbon has no sink in the model's main runs, so any that stays shuts the face, and limits the growth by assumption. A lack of deposition by the precursor alone, or a window's upper end, is therefore no sign that it's stable. In the other limit, if its carbon can also become graphite with no barrier, which may be too easy, the precursor alone first goes on depositing at 375 °C in rev-vdW-DF2. Only bare C atoms and chains become graphite, so any other fragments can jam the face, and delay that by over 100 K. CoO leaves as fast as its vapour pressure in the model allows at 650 °C in RPBE. That rate is an upper bound, and the pressure can be several powers of ten off, so any etching, onset or end of growth there is unsure. Each functional takes free Co(iPr-amd)2 at its own lowest spin, with 1 unpaired electron in rev-vdW-DF2, but 3 in r²SCAN+rVV10 and 3 in RPBE. On the face they all began from rev-vdW-DF2's spin, so one that favours another may bind it too weakly, by up to several tenths of an eV. Near or below the simulated amounts of C*, DFT's layers rebuild the face or react, so their saturation is unsure, and a real face may go on reacting.", "rev-vdW-DF2": 598.0, "r²SCAN+rVV10": 473.0, "optB88-vdW": 573.0}, {"member": "O2 and then NH3", "note": "None up to 923 K in RPBE. With shared crowding, 848 K. The cycles already deposit from 523 K in optB88-vdW (solid Co3O4), and only the favouring of that solid keeps this from counting. How much of it would form wasn't calculated. At 350 °C rev-vdW-DF2 favours solid C after Co(iPr-amd)2, by 0.72 eV an atom; and Co3O4 after O2, by 0.69 eV an atom; and Co3O4 after NH3, by 0.47 eV an atom. The model keeps such atoms on top, for another dose to remove, so a real film may be less pure, or that solid. With no Hubbard U, rev-vdW-DF2 forms CoO from its elements with a static energy of -1.58 eV, 32% less in size than r²SCAN+rVV10's -2.33, so it may miss an oxide. As the precursor lands, a ligand already lets go of much of its hold on the metal, so its binding includes that, and its first barriers aren't those of the whole molecule. Whether a search finds such a form is partly chance, and can make similar precursors' binding differ by over 2 eV. The precursor's carbon has no sink in the model's main runs, so any that stays shuts the face, and limits the growth by assumption. A lack of deposition by the precursor alone, or a window's upper end, is therefore no sign that it's stable. In the other limit, if its carbon can also become graphite with no barrier, which may be too easy, the precursor alone first goes on depositing at 375 °C in rev-vdW-DF2. Only bare C atoms and chains become graphite, so any other fragments can jam the face, and delay that by over 100 K. CoO leaves as fast as its vapour pressure in the model allows at 650 °C in RPBE. That rate is an upper bound, and the pressure can be several powers of ten off, so any etching, onset or end of growth there is unsure. Each functional takes free Co(iPr-amd)2 at its own lowest spin, with 1 unpaired electron in rev-vdW-DF2, but 3 in r²SCAN+rVV10 and 3 in RPBE. On the face they all began from rev-vdW-DF2's spin, so one that favours another may bind it too weakly, by up to several tenths of an eV. Near or below the simulated amounts of C*, DFT's layers rebuild the face or react, so their saturation is unsure, and a real face may go on reacting.", "rev-vdW-DF2": 548.0, "r²SCAN+rVV10": 598.0, "optB88-vdW": 548.0}, {"member": "O3", "note": "None up to 923 K in RPBE. With shared crowding, none. The cycles already deposit from 573 K in r²SCAN+rVV10 (solid Co3O4), and only the favouring of that solid keeps this from counting. How much of it would form wasn't calculated. At 375 °C rev-vdW-DF2 favours solid C after Co(iPr-amd)2, by 0.69 eV an atom; and Co3O4 after O3, by 0.79 eV an atom. The model keeps such atoms on top, for another dose to remove, so a real film may be less pure, or that solid. With O2 or O3 alone, all 12 checked published processes of Co, Cu, Ni and W gave oxides, which can't grow in these cycles, so the growth of metallic Co is probably false. With no Hubbard U, rev-vdW-DF2 forms CoO from its elements with a static energy of -1.58 eV, 32% less in size than r²SCAN+rVV10's -2.33, so it may miss an oxide. As the precursor lands, a ligand already lets go of much of its hold on the metal, so its binding includes that, and its first barriers aren't those of the whole molecule. Whether a search finds such a form is partly chance, and can make similar precursors' binding differ by over 2 eV. The precursor's carbon has no sink in the model's main runs, so any that stays shuts the face, and limits the growth by assumption. A lack of deposition by the precursor alone, or a window's upper end, is therefore no sign that it's stable. In the other limit, if its carbon can also become graphite with no barrier, which may be too easy, the precursor alone first goes on depositing at 375 °C in rev-vdW-DF2. Only bare C atoms and chains become graphite, so any other fragments can jam the face, and delay that by over 100 K. CoO leaves as fast as its vapour pressure in the model allows at 650 °C in RPBE. That rate is an upper bound, and the pressure can be several powers of ten off, so any etching, onset or end of growth there is unsure. Each functional takes free Co(iPr-amd)2 at its own lowest spin, with 1 unpaired electron in rev-vdW-DF2, but 3 in r²SCAN+rVV10 and 3 in RPBE. On the face they all began from rev-vdW-DF2's spin, so one that favours another may bind it too weakly, by up to several tenths of an eV. Near or below the simulated amounts of C*, DFT's layers rebuild the face or react, so their saturation is unsure, and a real face may go on reacting.", "rev-vdW-DF2": 623.0, "r²SCAN+rVV10": 598.0, "optB88-vdW": 623.0}, {"member": "O3 and then H2", "note": "None up to 923 K in RPBE. With shared crowding, 548 K. The cycles already deposit from 423 K in r²SCAN+rVV10 (solid C), and only the favouring of that solid keeps this from counting. How much of it would form wasn't calculated. At 375 °C rev-vdW-DF2 favours solid C after Co(iPr-amd)2, by 0.70 eV an atom; and Co3O4 after O3, by 0.79 eV an atom. The model keeps such atoms on top, for another dose to remove, so a real film may be less pure, or that solid. With no Hubbard U, rev-vdW-DF2 forms CoO from its elements with a static energy of -1.58 eV, 32% less in size than r²SCAN+rVV10's -2.33, so it may miss an oxide. As the precursor lands, a ligand already lets go of much of its hold on the metal, so its binding includes that, and its first barriers aren't those of the whole molecule. Whether a search finds such a form is partly chance, and can make similar precursors' binding differ by over 2 eV. The precursor's carbon has no sink in the model's main runs, so any that stays shuts the face, and limits the growth by assumption. A lack of deposition by the precursor alone, or a window's upper end, is therefore no sign that it's stable. In the other limit, if its carbon can also become graphite with no barrier, which may be too easy, the precursor alone first goes on depositing at 375 °C in rev-vdW-DF2. Only bare C atoms and chains become graphite, so any other fragments can jam the face, and delay that by over 100 K. CoO leaves as fast as its vapour pressure in the model allows at 650 °C in RPBE. That rate is an upper bound, and the pressure can be several powers of ten off, so any etching, onset or end of growth there is unsure. Each functional takes free Co(iPr-amd)2 at its own lowest spin, with 1 unpaired electron in rev-vdW-DF2, but 3 in r²SCAN+rVV10 and 3 in RPBE. On the face they all began from rev-vdW-DF2's spin, so one that favours another may bind it too weakly, by up to several tenths of an eV. Near or below the simulated amounts of C*, DFT's layers rebuild the face or react, so their saturation is unsure, and a real face may go on reacting.", "rev-vdW-DF2": 598.0, "r²SCAN+rVV10": 473.0, "optB88-vdW": 573.0}, {"member": "Si2H6", "note": "None up to 923 K in rev-vdW-DF2, r²SCAN+rVV10, optB88-vdW and RPBE. As the precursor lands, a ligand already lets go of much of its hold on the metal, so its binding includes that, and its first barriers aren't those of the whole molecule. Whether a search finds such a form is partly chance, and can make similar precursors' binding differ by over 2 eV. The precursor's carbon has no sink in the model's main runs, so any that stays shuts the face, and limits the growth by assumption. A lack of deposition by the precursor alone, or a window's upper end, is therefore no sign that it's stable. In the other limit, if its carbon can also become graphite with no barrier, which may be too easy, the precursor alone first goes on depositing at 375 °C in rev-vdW-DF2. Only bare C atoms and chains become graphite, so any other fragments can jam the face, and delay that by over 100 K. Each functional takes free Co(iPr-amd)2 at its own lowest spin, with 1 unpaired electron in rev-vdW-DF2, but 3 in r²SCAN+rVV10 and 3 in RPBE. On the face they all began from rev-vdW-DF2's spin, so one that favours another may bind it too weakly, by up to several tenths of an eV. Near or below the simulated amounts of C*, DFT's layers rebuild the face or react, so their saturation is unsure, and a real face may go on reacting."}, {"member": "SiH(CH3)3", "note": "None up to 923 K in rev-vdW-DF2, r²SCAN+rVV10, optB88-vdW and RPBE. As the precursor lands, a ligand already lets go of much of its hold on the metal, so its binding includes that, and its first barriers aren't those of the whole molecule. Whether a search finds such a form is partly chance, and can make similar precursors' binding differ by over 2 eV. The precursor's carbon has no sink in the model's main runs, so any that stays shuts the face, and limits the growth by assumption. A lack of deposition by the precursor alone, or a window's upper end, is therefore no sign that it's stable. In the other limit, if its carbon can also become graphite with no barrier, which may be too easy, the precursor alone first goes on depositing at 375 °C in rev-vdW-DF2. Only bare C atoms and chains become graphite, so any other fragments can jam the face, and delay that by over 100 K. Each functional takes free Co(iPr-amd)2 at its own lowest spin, with 1 unpaired electron in rev-vdW-DF2, but 3 in r²SCAN+rVV10 and 3 in RPBE. On the face they all began from rev-vdW-DF2's spin, so one that favours another may bind it too weakly, by up to several tenths of an eV. Near or below the simulated amounts of C*, DFT's layers rebuild the face or react, so their saturation is unsure, and a real face may go on reacting."}, {"member": "SiH4", "note": "None up to 923 K in rev-vdW-DF2, r²SCAN+rVV10, optB88-vdW and RPBE. As the precursor lands, a ligand already lets go of much of its hold on the metal, so its binding includes that, and its first barriers aren't those of the whole molecule. Whether a search finds such a form is partly chance, and can make similar precursors' binding differ by over 2 eV. The precursor's carbon has no sink in the model's main runs, so any that stays shuts the face, and limits the growth by assumption. A lack of deposition by the precursor alone, or a window's upper end, is therefore no sign that it's stable. In the other limit, if its carbon can also become graphite with no barrier, which may be too easy, the precursor alone first goes on depositing at 375 °C in rev-vdW-DF2. Only bare C atoms and chains become graphite, so any other fragments can jam the face, and delay that by over 100 K. Each functional takes free Co(iPr-amd)2 at its own lowest spin, with 1 unpaired electron in rev-vdW-DF2, but 3 in r²SCAN+rVV10 and 3 in RPBE. On the face they all began from rev-vdW-DF2's spin, so one that favours another may bind it too weakly, by up to several tenths of an eV. Near or below the simulated amounts of C*, DFT's layers rebuild the face or react, so their saturation is unsure, and a real face may go on reacting."}, {"member": "Zn(C2H5)2", "note": "None up to 923 K in rev-vdW-DF2, r²SCAN+rVV10, optB88-vdW and RPBE. As the precursor lands, a ligand already lets go of much of its hold on the metal, so its binding includes that, and its first barriers aren't those of the whole molecule. Whether a search finds such a form is partly chance, and can make similar precursors' binding differ by over 2 eV. The precursor's carbon has no sink in the model's main runs, so any that stays shuts the face, and limits the growth by assumption. A lack of deposition by the precursor alone, or a window's upper end, is therefore no sign that it's stable. In the other limit, if its carbon can also become graphite with no barrier, which may be too easy, the precursor alone first goes on depositing at 375 °C in rev-vdW-DF2. Only bare C atoms and chains become graphite, so any other fragments can jam the face, and delay that by over 100 K. Zn leaves as fast as its vapour pressure in the model allows at 50 to 125 °C in rev-vdW-DF2; 200 to 650 °C in r²SCAN+rVV10; 50 to 125 °C in optB88-vdW. That rate is an upper bound, and the pressure can be several powers of ten off, so any etching, onset or end of growth there is unsure. Each functional takes free Co(iPr-amd)2 at its own lowest spin, with 1 unpaired electron in rev-vdW-DF2, but 3 in r²SCAN+rVV10 and 3 in RPBE. On the face they all began from rev-vdW-DF2's spin, so one that favours another may bind it too weakly, by up to several tenths of an eV. Near or below the simulated amounts of C*, DFT's layers rebuild the face or react, so their saturation is unsure, and a real face may go on reacting."}, {"member": "chd", "note": "None up to 923 K in rev-vdW-DF2, r²SCAN+rVV10, optB88-vdW and RPBE. The cycles already deposit from 498 K in r²SCAN+rVV10 (solid C), and only the favouring of that solid keeps this from counting. How much of it would form wasn't calculated. As the precursor lands, a ligand already lets go of much of its hold on the metal, so its binding includes that, and its first barriers aren't those of the whole molecule. Whether a search finds such a form is partly chance, and can make similar precursors' binding differ by over 2 eV. The precursor's carbon has no sink in the model's main runs, so any that stays shuts the face, and limits the growth by assumption. A lack of deposition by the precursor alone, or a window's upper end, is therefore no sign that it's stable. In the other limit, if its carbon can also become graphite with no barrier, which may be too easy, the precursor alone first goes on depositing at 375 °C in rev-vdW-DF2. Only bare C atoms and chains become graphite, so any other fragments can jam the face, and delay that by over 100 K. Each functional takes free Co(iPr-amd)2 at its own lowest spin, with 1 unpaired electron in rev-vdW-DF2, but 3 in r²SCAN+rVV10 and 3 in RPBE. On the face they all began from rev-vdW-DF2's spin, so one that favours another may bind it too weakly, by up to several tenths of an eV. Near or below the simulated amounts of C*, DFT's layers rebuild the face or react, so their saturation is unsure, and a real face may go on reacting."}], "agreement": {"margin": 25.0, "all methods": {"on_each_member's_sign": {"agree": 15, "disagree": 0}, "on_each_pair's_order": {"agree": 11, "disagree": 16, "too_close_to_tell": 78}}, "r²SCAN+rVV10 against rev-vdW-DF2": {"on_each_member's_sign": {"agree": 15, "disagree": 0}, "on_each_pair's_order": {"agree": 12, "disagree": 9, "too_close_to_tell": 84}, "mean_difference": -15.0, "mean_absolute_difference_as_percent_of_the_mean_size": 7.6, "mean_absolute_difference_in_changes_between_members_as_percent_of_their_mean_size": 197.4}, "optB88-vdW against rev-vdW-DF2": {"on_each_member's_sign": {"agree": 15, "disagree": 0}, "on_each_pair's_order": {"agree": 38, "disagree": 0, "too_close_to_tell": 67}, "mean_difference": -18.3, "mean_absolute_difference_as_percent_of_the_mean_size": 3.1, "mean_absolute_difference_in_changes_between_members_as_percent_of_their_mean_size": 53.2}}}, {"quantity": "the width of the film's window of self-limited growth up to 400 °C, in K (25 for each temperature in it)", "methods_and_checks": ["Our own mean-field simulations of thermal ALD on one face of the film, every 25 °C from 50 to 650 °C, with rate constants from plane-wave DFT: rev-vdW-DF2's structures and vibrations, and each functional's single points. Doses are 10 Pa of the precursor for 2 s and 100 Pa of each co-reactant for 10 s. optB88-vdW is close kin to rev-vdW-DF2, and RPBE has no dispersion, which can give a molecule a false barrier to landing. The model has only the film's own surface and buries free carbon only where a quantity says so, so it can miss the decomposition that ends a real window. It assumes that by-products never return, so that an uphill cycle can run, that a dose of Si or B limits itself, and that just one layer of a compound film can react in a cycle, and mixes freely. It also assumes that H and a co-reactant's own species don't crowd the precursor's, though in DFT's layers they do. Many windows rest on that, so a note gives rev-vdW-DF2's value with shared crowding where it differs. Each cycle has its own list of steps, whose choice can change a carbon-bearing precursor's growth hundreds of times, and decide whether there is any. A full layer can jam, since a step's products need their whole size in it, which can give a false lack of growth. Growth can be very sensitive to those sizes: making one residue 7% smaller cut one cycle's a hundredfold, and giving fragments that differ only in H their own sizes, in place of one, moved some onsets by over 200 K, in several functionals alike. Growth counts as the film's where it's near its composition, the precursor doesn't go on depositing with its residues, and no one foreign solid stays favoured, with over one atom a nm² of its foreign elements on the face, through all the doses (in unlimited growth, the precursor's) of the last cycle, or of most of the last ones where they swing. One usually is after some dose, so a real film may be impure. Growth doesn't count as self-limited where a longer dose of the precursor, or of a co-reactant with Al or Zn, was found to raise the deposit steeply, to several layers. All four functionals put every checked deposition from a halide, a carbonyl or RuO4 too far uphill, by about half of its enthalpy's mean size, so a lack of growth, or etching, may be false even where they agree. This model missed our pass mark against published processes (70% of each outcome right, and temperatures within 50 K, better than guessing their median and 75% in order). So did an earlier version, whose cases guided its changes. It ran at its own doses, on flat faces, and is fitted to no case, but wasn't built blind to any. Growth counted, self-limited or not, at any temperature that the paper tried, unless one foreign solid stayed favoured. The figures are rev-vdW-DF2's. Its new cases are too few for a pass. Of 6 processes that grew the metal, it grew it in 3, but all of those are just old cases with one more dose. In 6 that grew an oxide or a nitride, it grew no metal, but nothing else either. For 7 precursors, its temperatures of decomposition were a mean 219 K from the published ones (42% of the absolute temperature; +162 K with its sign), or 120 K (23%; +40 K) if their carbon can become graphite, against 85 K for guessing their median. Many of the published ones are only upper bounds, and one is disputed. On the old cases, which are no test of the changes, it grew the metal in 19 of the 24 that did (RPBE in 4, and rev-vdW-DF2 in 2 if every adsorbate crowds every other), and wrongly in 3 of the 11 that didn't. It was off by 78 K (16%; +58 K) in 18 lowest reported temperatures of growth, against 47 K for guessing, and by 267 K (50%; +255 K) in 8 of decomposition, or 126 K (24%; +37 K) with graphite, against 86 K. Temperatures outside 50 to 650 °C count as those ends, and without graphite 9 of the 15 precursors didn't decompose below 650 °C. Most of the processes that grew the metal burn the ligands of Ru, Rh or Ir, and none confirms the model's growth from a chloride, or of a silicide or an aluminide. The model also missed our pass mark on published processes for Co, Cu, Ni, Pt, W and four nitrides, with no silicide or aluminide among them. They were listed beforehand, but the model was then changed after runs on closely related cycles, and a few weren't calculated. In rev-vdW-DF2 it grew the metal in 13 of 15 that did (7 if every adsorbate crowds every other, and 4 in RPBE), though two of those were only a Cu precursor's own decomposition. The count stayed at 13 until more of nitrogen's steps were added, which made it 14, but that came after these results had been seen, so the gain is no test. It grew the metal in just 2 of 12 more that had been set aside as poorer tests. It grew a conducting nitride in 2 of 10 that did, and only from 450 °C. Of 28 that gave an oxide, another nitride or nothing, it wrongly grew the conductor in 11 (4 with that crowding), and nothing in 14. With O₂ or O₃ as the only co-reactant, all 12 processes of Co, Cu, Ni and W really gave oxides, but it gave the metal in 7. It was off by a mean 122 K (23% of the absolute temperature; +89 K with its sign) in 11 lowest reported temperatures of growth, most of all on the nitrides, against 79 K for guessing their median. In 11 temperatures of decomposition, many only bounds and none on Cu or Ni, it was off by 264 K (51%; +264 K), or 135 K (26%; +84 K) with graphite, against 66 K. Those figures count as 650 °C the 2 that didn't grow below that, and the 7 that didn't decompose (1 with graphite)."], "members": [{"member": "(CH3)2NNH2", "note": "As the precursor lands, a ligand already lets go of much of its hold on the metal, so its binding includes that, and its first barriers aren't those of the whole molecule. Whether a search finds such a form is partly chance, and can make similar precursors' binding differ by over 2 eV. The precursor's carbon has no sink in the model's main runs, so any that stays shuts the face, and limits the growth by assumption. A lack of deposition by the precursor alone, or a window's upper end, is therefore no sign that it's stable. In the other limit, if its carbon can also become graphite with no barrier, which may be too easy, the precursor alone first goes on depositing at 375 °C in rev-vdW-DF2. Only bare C atoms and chains become graphite, so any other fragments can jam the face, and delay that by over 100 K. Each functional takes free Co(iPr-amd)2 at its own lowest spin, with 1 unpaired electron in rev-vdW-DF2, but 3 in r²SCAN+rVV10 and 3 in RPBE. On the face they all began from rev-vdW-DF2's spin, so one that favours another may bind it too weakly, by up to several tenths of an eV. Near or below the simulated amounts of C*, DFT's layers rebuild the face or react, so their saturation is unsure, and a real face may go on reacting.", "rev-vdW-DF2": 0.0, "r²SCAN+rVV10": 0.0, "optB88-vdW": 0.0, "RPBE": 0.0}, {"member": "(CH3)3CNH2", "note": "As the precursor lands, a ligand already lets go of much of its hold on the metal, so its binding includes that, and its first barriers aren't those of the whole molecule. Whether a search finds such a form is partly chance, and can make similar precursors' binding differ by over 2 eV. The precursor's carbon has no sink in the model's main runs, so any that stays shuts the face, and limits the growth by assumption. A lack of deposition by the precursor alone, or a window's upper end, is therefore no sign that it's stable. In the other limit, if its carbon can also become graphite with no barrier, which may be too easy, the precursor alone first goes on depositing at 375 °C in rev-vdW-DF2. Only bare C atoms and chains become graphite, so any other fragments can jam the face, and delay that by over 100 K. Each functional takes free Co(iPr-amd)2 at its own lowest spin, with 1 unpaired electron in rev-vdW-DF2, but 3 in r²SCAN+rVV10 and 3 in RPBE. On the face they all began from rev-vdW-DF2's spin, so one that favours another may bind it too weakly, by up to several tenths of an eV. Near or below the simulated amounts of C*, DFT's layers rebuild the face or react, so their saturation is unsure, and a real face may go on reacting.", "rev-vdW-DF2": 0.0, "r²SCAN+rVV10": 0.0, "optB88-vdW": 0.0, "RPBE": 0.0}, {"member": "Al(CH3)3", "note": "As the precursor lands, a ligand already lets go of much of its hold on the metal, so its binding includes that, and its first barriers aren't those of the whole molecule. Whether a search finds such a form is partly chance, and can make similar precursors' binding differ by over 2 eV. The precursor's carbon has no sink in the model's main runs, so any that stays shuts the face, and limits the growth by assumption. A lack of deposition by the precursor alone, or a window's upper end, is therefore no sign that it's stable. In the other limit, if its carbon can also become graphite with no barrier, which may be too easy, the precursor alone first goes on depositing at 375 °C in rev-vdW-DF2. Only bare C atoms and chains become graphite, so any other fragments can jam the face, and delay that by over 100 K. Each functional takes free Co(iPr-amd)2 at its own lowest spin, with 1 unpaired electron in rev-vdW-DF2, but 3 in r²SCAN+rVV10 and 3 in RPBE. On the face they all began from rev-vdW-DF2's spin, so one that favours another may bind it too weakly, by up to several tenths of an eV. Near or below the simulated amounts of C*, DFT's layers rebuild the face or react, so their saturation is unsure, and a real face may go on reacting.", "rev-vdW-DF2": 0.0, "r²SCAN+rVV10": 0.0, "optB88-vdW": 0.0, "RPBE": 0.0}, {"member": "AlH3(N(CH3)3)", "note": "As the precursor lands, a ligand already lets go of much of its hold on the metal, so its binding includes that, and its first barriers aren't those of the whole molecule. Whether a search finds such a form is partly chance, and can make similar precursors' binding differ by over 2 eV. The precursor's carbon has no sink in the model's main runs, so any that stays shuts the face, and limits the growth by assumption. A lack of deposition by the precursor alone, or a window's upper end, is therefore no sign that it's stable. In the other limit, if its carbon can also become graphite with no barrier, which may be too easy, the precursor alone first goes on depositing at 375 °C in rev-vdW-DF2. Only bare C atoms and chains become graphite, so any other fragments can jam the face, and delay that by over 100 K. Each functional takes free Co(iPr-amd)2 at its own lowest spin, with 1 unpaired electron in rev-vdW-DF2, but 3 in r²SCAN+rVV10 and 3 in RPBE. On the face they all began from rev-vdW-DF2's spin, so one that favours another may bind it too weakly, by up to several tenths of an eV. Near or below the simulated amounts of C*, DFT's layers rebuild the face or react, so their saturation is unsure, and a real face may go on reacting.", "rev-vdW-DF2": 0.0, "r²SCAN+rVV10": 0.0, "optB88-vdW": 0.0, "RPBE": 0.0}, {"member": "B2H6", "note": "As the precursor lands, a ligand already lets go of much of its hold on the metal, so its binding includes that, and its first barriers aren't those of the whole molecule. Whether a search finds such a form is partly chance, and can make similar precursors' binding differ by over 2 eV. The precursor's carbon has no sink in the model's main runs, so any that stays shuts the face, and limits the growth by assumption. A lack of deposition by the precursor alone, or a window's upper end, is therefore no sign that it's stable. In the other limit, if its carbon can also become graphite with no barrier, which may be too easy, the precursor alone first goes on depositing at 375 °C in rev-vdW-DF2. Only bare C atoms and chains become graphite, so any other fragments can jam the face, and delay that by over 100 K. Each functional takes free Co(iPr-amd)2 at its own lowest spin, with 1 unpaired electron in rev-vdW-DF2, but 3 in r²SCAN+rVV10 and 3 in RPBE. On the face they all began from rev-vdW-DF2's spin, so one that favours another may bind it too weakly, by up to several tenths of an eV. Near or below the simulated amounts of B* and C*, DFT's layers rebuild the face or react, so their saturation is unsure, and a real face may go on reacting.", "rev-vdW-DF2": 0.0, "r²SCAN+rVV10": 0.0, "optB88-vdW": 0.0, "RPBE": 0.0}, {"member": "CH3CH(CH3)OH", "note": "With no Hubbard U, rev-vdW-DF2 forms CoO from its elements with a static energy of -1.58 eV, 32% less in size than r²SCAN+rVV10's -2.33, so it may miss an oxide. As the precursor lands, a ligand already lets go of much of its hold on the metal, so its binding includes that, and its first barriers aren't those of the whole molecule. Whether a search finds such a form is partly chance, and can make similar precursors' binding differ by over 2 eV. The precursor's carbon has no sink in the model's main runs, so any that stays shuts the face, and limits the growth by assumption. A lack of deposition by the precursor alone, or a window's upper end, is therefore no sign that it's stable. In the other limit, if its carbon can also become graphite with no barrier, which may be too easy, the precursor alone first goes on depositing at 375 °C in rev-vdW-DF2. Only bare C atoms and chains become graphite, so any other fragments can jam the face, and delay that by over 100 K. Each functional takes free Co(iPr-amd)2 at its own lowest spin, with 1 unpaired electron in rev-vdW-DF2, but 3 in r²SCAN+rVV10 and 3 in RPBE. On the face they all began from rev-vdW-DF2's spin, so one that favours another may bind it too weakly, by up to several tenths of an eV. Near or below the simulated amounts of C*, DFT's layers rebuild the face or react, so their saturation is unsure, and a real face may go on reacting.", "rev-vdW-DF2": 0.0, "r²SCAN+rVV10": 0.0, "optB88-vdW": 0.0, "RPBE": 0.0}, {"member": "CH3CH2I and then H2", "note": "With shared crowding, 0 K. The precursor's own deposition leaves 75 K of rev-vdW-DF2's window if its carbon can also become graphite with no barrier. At 350 °C rev-vdW-DF2 favours solid C after Co(iPr-amd)2, by 0.70 eV an atom; and C after CH3CH2I, by 0.96 eV an atom. The model keeps such atoms on top, for another dose to remove, so a real film may be less pure, or that solid. As the precursor lands, a ligand already lets go of much of its hold on the metal, so its binding includes that, and its first barriers aren't those of the whole molecule. Whether a search finds such a form is partly chance, and can make similar precursors' binding differ by over 2 eV. The precursor's carbon has no sink in the model's main runs, so any that stays shuts the face, and limits the growth by assumption. A lack of deposition by the precursor alone, or a window's upper end, is therefore no sign that it's stable. In the other limit, if its carbon can also become graphite with no barrier, which may be too easy, the precursor alone first goes on depositing at 375 °C in rev-vdW-DF2. Only bare C atoms and chains become graphite, so any other fragments can jam the face, and delay that by over 100 K. Each functional takes free Co(iPr-amd)2 at its own lowest spin, with 1 unpaired electron in rev-vdW-DF2, but 3 in r²SCAN+rVV10 and 3 in RPBE. On the face they all began from rev-vdW-DF2's spin, so one that favours another may bind it too weakly, by up to several tenths of an eV. Up to 400 °C the film is etched as CoI2 in only some functionals (350 to 400 °C in RPBE), so that may be their error. Near or below the simulated amounts of C*, DFT's layers rebuild the face or react, so their saturation is unsure, and a real face may go on reacting.", "rev-vdW-DF2": 125.0, "r²SCAN+rVV10": 125.0, "optB88-vdW": 200.0, "RPBE": 0.0}, {"member": "CH3CH2OH", "note": "With no Hubbard U, rev-vdW-DF2 forms CoO from its elements with a static energy of -1.58 eV, 32% less in size than r²SCAN+rVV10's -2.33, so it may miss an oxide. As the precursor lands, a ligand already lets go of much of its hold on the metal, so its binding includes that, and its first barriers aren't those of the whole molecule. Whether a search finds such a form is partly chance, and can make similar precursors' binding differ by over 2 eV. The precursor's carbon has no sink in the model's main runs, so any that stays shuts the face, and limits the growth by assumption. A lack of deposition by the precursor alone, or a window's upper end, is therefore no sign that it's stable. In the other limit, if its carbon can also become graphite with no barrier, which may be too easy, the precursor alone first goes on depositing at 375 °C in rev-vdW-DF2. Only bare C atoms and chains become graphite, so any other fragments can jam the face, and delay that by over 100 K. Each functional takes free Co(iPr-amd)2 at its own lowest spin, with 1 unpaired electron in rev-vdW-DF2, but 3 in r²SCAN+rVV10 and 3 in RPBE. On the face they all began from rev-vdW-DF2's spin, so one that favours another may bind it too weakly, by up to several tenths of an eV. Near or below the simulated amounts of C*, DFT's layers rebuild the face or react, so their saturation is unsure, and a real face may go on reacting.", "rev-vdW-DF2": 0.0, "r²SCAN+rVV10": 0.0, "optB88-vdW": 0.0, "RPBE": 0.0}, {"member": "CH3OH", "note": "With no Hubbard U, rev-vdW-DF2 forms CoO from its elements with a static energy of -1.58 eV, 32% less in size than r²SCAN+rVV10's -2.33, so it may miss an oxide. As the precursor lands, a ligand already lets go of much of its hold on the metal, so its binding includes that, and its first barriers aren't those of the whole molecule. Whether a search finds such a form is partly chance, and can make similar precursors' binding differ by over 2 eV. The precursor's carbon has no sink in the model's main runs, so any that stays shuts the face, and limits the growth by assumption. A lack of deposition by the precursor alone, or a window's upper end, is therefore no sign that it's stable. In the other limit, if its carbon can also become graphite with no barrier, which may be too easy, the precursor alone first goes on depositing at 375 °C in rev-vdW-DF2. Only bare C atoms and chains become graphite, so any other fragments can jam the face, and delay that by over 100 K. Each functional takes free Co(iPr-amd)2 at its own lowest spin, with 1 unpaired electron in rev-vdW-DF2, but 3 in r²SCAN+rVV10 and 3 in RPBE. On the face they all began from rev-vdW-DF2's spin, so one that favours another may bind it too weakly, by up to several tenths of an eV. Near or below the simulated amounts of C*, DFT's layers rebuild the face or react, so their saturation is unsure, and a real face may go on reacting.", "rev-vdW-DF2": 0.0, "r²SCAN+rVV10": 0.0, "optB88-vdW": 0.0, "RPBE": 0.0}, {"member": "H2", "note": "With shared crowding, 175 K. The precursor's own deposition leaves 75 K of rev-vdW-DF2's window if its carbon can also become graphite with no barrier. At 350 °C rev-vdW-DF2 favours solid C after Co(iPr-amd)2, by 0.70 eV an atom. The model keeps such atoms on top, for another dose to remove, so a real film may be less pure, or that solid. As the precursor lands, a ligand already lets go of much of its hold on the metal, so its binding includes that, and its first barriers aren't those of the whole molecule. Whether a search finds such a form is partly chance, and can make similar precursors' binding differ by over 2 eV. The precursor's carbon has no sink in the model's main runs, so any that stays shuts the face, and limits the growth by assumption. A lack of deposition by the precursor alone, or a window's upper end, is therefore no sign that it's stable. In the other limit, if its carbon can also become graphite with no barrier, which may be too easy, the precursor alone first goes on depositing at 375 °C in rev-vdW-DF2. Only bare C atoms and chains become graphite, so any other fragments can jam the face, and delay that by over 100 K. Each functional takes free Co(iPr-amd)2 at its own lowest spin, with 1 unpaired electron in rev-vdW-DF2, but 3 in r²SCAN+rVV10 and 3 in RPBE. On the face they all began from rev-vdW-DF2's spin, so one that favours another may bind it too weakly, by up to several tenths of an eV. Near or below the simulated amounts of C*, DFT's layers rebuild the face or react, so their saturation is unsure, and a real face may go on reacting.", "rev-vdW-DF2": 125.0, "r²SCAN+rVV10": 125.0, "optB88-vdW": 150.0, "RPBE": 0.0}, {"member": "H2O", "note": "With shared crowding, 0 K. The precursor's own deposition leaves 50 K of rev-vdW-DF2's window if its carbon can also become graphite with no barrier. At 375 °C rev-vdW-DF2 favours solid C after Co(iPr-amd)2, by 0.70 eV an atom; and Co3O4 after H2O, by 0.30 eV an atom. The model keeps such atoms on top, for another dose to remove, so a real film may be less pure, or that solid. With no Hubbard U, rev-vdW-DF2 forms CoO from its elements with a static energy of -1.58 eV, 32% less in size than r²SCAN+rVV10's -2.33, so it may miss an oxide. As the precursor lands, a ligand already lets go of much of its hold on the metal, so its binding includes that, and its first barriers aren't those of the whole molecule. Whether a search finds such a form is partly chance, and can make similar precursors' binding differ by over 2 eV. The precursor's carbon has no sink in the model's main runs, so any that stays shuts the face, and limits the growth by assumption. A lack of deposition by the precursor alone, or a window's upper end, is therefore no sign that it's stable. In the other limit, if its carbon can also become graphite with no barrier, which may be too easy, the precursor alone first goes on depositing at 375 °C in rev-vdW-DF2. Only bare C atoms and chains become graphite, so any other fragments can jam the face, and delay that by over 100 K. Each functional takes free Co(iPr-amd)2 at its own lowest spin, with 1 unpaired electron in rev-vdW-DF2, but 3 in r²SCAN+rVV10 and 3 in RPBE. On the face they all began from rev-vdW-DF2's spin, so one that favours another may bind it too weakly, by up to several tenths of an eV. Near or below the simulated amounts of C*, DFT's layers rebuild the face or react, so their saturation is unsure, and a real face may go on reacting.", "rev-vdW-DF2": 75.0, "r²SCAN+rVV10": 100.0, "optB88-vdW": 75.0, "RPBE": 0.0}, {"member": "H2O2", "note": "With shared crowding, 0 K. The precursor's own deposition leaves 50 K of rev-vdW-DF2's window if its carbon can also become graphite with no barrier. At 375 °C rev-vdW-DF2 favours solid C after Co(iPr-amd)2, by 0.70 eV an atom; and Co3O4 after H2O2, by 0.20 eV an atom. The model keeps such atoms on top, for another dose to remove, so a real film may be less pure, or that solid. With no Hubbard U, rev-vdW-DF2 forms CoO from its elements with a static energy of -1.58 eV, 32% less in size than r²SCAN+rVV10's -2.33, so it may miss an oxide. As the precursor lands, a ligand already lets go of much of its hold on the metal, so its binding includes that, and its first barriers aren't those of the whole molecule. Whether a search finds such a form is partly chance, and can make similar precursors' binding differ by over 2 eV. The precursor's carbon has no sink in the model's main runs, so any that stays shuts the face, and limits the growth by assumption. A lack of deposition by the precursor alone, or a window's upper end, is therefore no sign that it's stable. In the other limit, if its carbon can also become graphite with no barrier, which may be too easy, the precursor alone first goes on depositing at 375 °C in rev-vdW-DF2. Only bare C atoms and chains become graphite, so any other fragments can jam the face, and delay that by over 100 K. Each functional takes free Co(iPr-amd)2 at its own lowest spin, with 1 unpaired electron in rev-vdW-DF2, but 3 in r²SCAN+rVV10 and 3 in RPBE. On the face they all began from rev-vdW-DF2's spin, so one that favours another may bind it too weakly, by up to several tenths of an eV. At 325 °C in rev-vdW-DF2 the cycles don't settle, but swing, and their mean is given. Such swings need the model's uniform layer, and may not be real. Near or below the simulated amounts of C*, DFT's layers rebuild the face or react, so their saturation is unsure, and a real face may go on reacting.", "rev-vdW-DF2": 75.0, "r²SCAN+rVV10": 100.0, "optB88-vdW": 75.0, "RPBE": 0.0}, {"member": "HCHO", "note": "With no Hubbard U, rev-vdW-DF2 forms CoO from its elements with a static energy of -1.58 eV, 32% less in size than r²SCAN+rVV10's -2.33, so it may miss an oxide. As the precursor lands, a ligand already lets go of much of its hold on the metal, so its binding includes that, and its first barriers aren't those of the whole molecule. Whether a search finds such a form is partly chance, and can make similar precursors' binding differ by over 2 eV. The precursor's carbon has no sink in the model's main runs, so any that stays shuts the face, and limits the growth by assumption. A lack of deposition by the precursor alone, or a window's upper end, is therefore no sign that it's stable. In the other limit, if its carbon can also become graphite with no barrier, which may be too easy, the precursor alone first goes on depositing at 375 °C in rev-vdW-DF2. Only bare C atoms and chains become graphite, so any other fragments can jam the face, and delay that by over 100 K. Each functional takes free Co(iPr-amd)2 at its own lowest spin, with 1 unpaired electron in rev-vdW-DF2, but 3 in r²SCAN+rVV10 and 3 in RPBE. On the face they all began from rev-vdW-DF2's spin, so one that favours another may bind it too weakly, by up to several tenths of an eV. Near or below the simulated amounts of C*, DFT's layers rebuild the face or react, so their saturation is unsure, and a real face may go on reacting.", "rev-vdW-DF2": 0.0, "r²SCAN+rVV10": 0.0, "optB88-vdW": 0.0, "RPBE": 0.0}, {"member": "HCOOH", "note": "With shared crowding, 0 K. The precursor's own deposition leaves 50 K of rev-vdW-DF2's window if its carbon can also become graphite with no barrier. At 375 °C rev-vdW-DF2 favours solid C after Co(iPr-amd)2, by 0.70 eV an atom. The model keeps such atoms on top, for another dose to remove, so a real film may be less pure, or that solid. With no Hubbard U, rev-vdW-DF2 forms CoO from its elements with a static energy of -1.58 eV, 32% less in size than r²SCAN+rVV10's -2.33, so it may miss an oxide. As the precursor lands, a ligand already lets go of much of its hold on the metal, so its binding includes that, and its first barriers aren't those of the whole molecule. Whether a search finds such a form is partly chance, and can make similar precursors' binding differ by over 2 eV. The precursor's carbon has no sink in the model's main runs, so any that stays shuts the face, and limits the growth by assumption. A lack of deposition by the precursor alone, or a window's upper end, is therefore no sign that it's stable. In the other limit, if its carbon can also become graphite with no barrier, which may be too easy, the precursor alone first goes on depositing at 375 °C in rev-vdW-DF2. Only bare C atoms and chains become graphite, so any other fragments can jam the face, and delay that by over 100 K. Each functional takes free Co(iPr-amd)2 at its own lowest spin, with 1 unpaired electron in rev-vdW-DF2, but 3 in r²SCAN+rVV10 and 3 in RPBE. On the face they all began from rev-vdW-DF2's spin, so one that favours another may bind it too weakly, by up to several tenths of an eV. Near or below the simulated amounts of C*, DFT's layers rebuild the face or react, so their saturation is unsure, and a real face may go on reacting.", "rev-vdW-DF2": 100.0, "r²SCAN+rVV10": 0.0, "optB88-vdW": 125.0, "RPBE": 0.0}, {"member": "HI and then H2", "note": "With shared crowding, 0 K. The precursor's own deposition leaves 125 K of rev-vdW-DF2's window if its carbon can also become graphite with no barrier. At 325 °C rev-vdW-DF2 favours solid C after Co(iPr-amd)2, by 0.70 eV an atom; and C after HI, by 0.58 eV an atom. The model keeps such atoms on top, for another dose to remove, so a real film may be less pure, or that solid. As the precursor lands, a ligand already lets go of much of its hold on the metal, so its binding includes that, and its first barriers aren't those of the whole molecule. Whether a search finds such a form is partly chance, and can make similar precursors' binding differ by over 2 eV. The precursor's carbon has no sink in the model's main runs, so any that stays shuts the face, and limits the growth by assumption. A lack of deposition by the precursor alone, or a window's upper end, is therefore no sign that it's stable. In the other limit, if its carbon can also become graphite with no barrier, which may be too easy, the precursor alone first goes on depositing at 375 °C in rev-vdW-DF2. Only bare C atoms and chains become graphite, so any other fragments can jam the face, and delay that by over 100 K. Each functional takes free Co(iPr-amd)2 at its own lowest spin, with 1 unpaired electron in rev-vdW-DF2, but 3 in r²SCAN+rVV10 and 3 in RPBE. On the face they all began from rev-vdW-DF2's spin, so one that favours another may bind it too weakly, by up to several tenths of an eV. Up to 400 °C the film is etched as CoI2 in only some functionals (350 to 400 °C in r²SCAN+rVV10; 250 to 400 °C in RPBE), so that may be their error. Near or below the simulated amounts of C*, DFT's layers rebuild the face or react, so their saturation is unsure, and a real face may go on reacting.", "rev-vdW-DF2": 175.0, "r²SCAN+rVV10": 50.0, "optB88-vdW": 175.0, "RPBE": 0.0}, {"member": "N2O", "note": "With shared crowding, 0 K. The precursor's own deposition leaves 100 K of rev-vdW-DF2's window if its carbon can also become graphite with no barrier. At 350 °C rev-vdW-DF2 favours solid C after Co(iPr-amd)2, by 0.72 eV an atom; and Co3O4 after N2O, by 0.19 eV an atom. The model keeps such atoms on top, for another dose to remove, so a real film may be less pure, or that solid. With no Hubbard U, rev-vdW-DF2 forms CoO from its elements with a static energy of -1.58 eV, 32% less in size than r²SCAN+rVV10's -2.33, so it may miss an oxide. As the precursor lands, a ligand already lets go of much of its hold on the metal, so its binding includes that, and its first barriers aren't those of the whole molecule. Whether a search finds such a form is partly chance, and can make similar precursors' binding differ by over 2 eV. The precursor's carbon has no sink in the model's main runs, so any that stays shuts the face, and limits the growth by assumption. A lack of deposition by the precursor alone, or a window's upper end, is therefore no sign that it's stable. In the other limit, if its carbon can also become graphite with no barrier, which may be too easy, the precursor alone first goes on depositing at 375 °C in rev-vdW-DF2. Only bare C atoms and chains become graphite, so any other fragments can jam the face, and delay that by over 100 K. Each functional takes free Co(iPr-amd)2 at its own lowest spin, with 1 unpaired electron in rev-vdW-DF2, but 3 in r²SCAN+rVV10 and 3 in RPBE. On the face they all began from rev-vdW-DF2's spin, so one that favours another may bind it too weakly, by up to several tenths of an eV. Near or below the simulated amounts of C*, DFT's layers rebuild the face or react, so their saturation is unsure, and a real face may go on reacting.", "rev-vdW-DF2": 125.0, "r²SCAN+rVV10": 125.0, "optB88-vdW": 150.0, "RPBE": 0.0}, {"member": "NH3", "note": "With shared crowding, 50 K. The precursor's own deposition leaves 50 K of rev-vdW-DF2's window if its carbon can also become graphite with no barrier. At 375 °C rev-vdW-DF2 favours solid C after Co(iPr-amd)2, by 0.71 eV an atom. The model keeps such atoms on top, for another dose to remove, so a real film may be less pure, or that solid. As the precursor lands, a ligand already lets go of much of its hold on the metal, so its binding includes that, and its first barriers aren't those of the whole molecule. Whether a search finds such a form is partly chance, and can make similar precursors' binding differ by over 2 eV. The precursor's carbon has no sink in the model's main runs, so any that stays shuts the face, and limits the growth by assumption. A lack of deposition by the precursor alone, or a window's upper end, is therefore no sign that it's stable. In the other limit, if its carbon can also become graphite with no barrier, which may be too easy, the precursor alone first goes on depositing at 375 °C in rev-vdW-DF2. Only bare C atoms and chains become graphite, so any other fragments can jam the face, and delay that by over 100 K. Each functional takes free Co(iPr-amd)2 at its own lowest spin, with 1 unpaired electron in rev-vdW-DF2, but 3 in r²SCAN+rVV10 and 3 in RPBE. On the face they all began from rev-vdW-DF2's spin, so one that favours another may bind it too weakly, by up to several tenths of an eV. Near or below the simulated amounts of C*, DFT's layers rebuild the face or react, so their saturation is unsure, and a real face may go on reacting.", "rev-vdW-DF2": 75.0, "r²SCAN+rVV10": 75.0, "optB88-vdW": 100.0, "RPBE": 0.0}, {"member": "NH3 and then H2", "note": "With shared crowding, 75 K. The precursor's own deposition leaves 100 K of rev-vdW-DF2's window if its carbon can also become graphite with no barrier. At 350 °C rev-vdW-DF2 favours solid C after Co(iPr-amd)2, by 0.72 eV an atom. The model keeps such atoms on top, for another dose to remove, so a real film may be less pure, or that solid. As the precursor lands, a ligand already lets go of much of its hold on the metal, so its binding includes that, and its first barriers aren't those of the whole molecule. Whether a search finds such a form is partly chance, and can make similar precursors' binding differ by over 2 eV. The precursor's carbon has no sink in the model's main runs, so any that stays shuts the face, and limits the growth by assumption. A lack of deposition by the precursor alone, or a window's upper end, is therefore no sign that it's stable. In the other limit, if its carbon can also become graphite with no barrier, which may be too easy, the precursor alone first goes on depositing at 375 °C in rev-vdW-DF2. Only bare C atoms and chains become graphite, so any other fragments can jam the face, and delay that by over 100 K. Each functional takes free Co(iPr-amd)2 at its own lowest spin, with 1 unpaired electron in rev-vdW-DF2, but 3 in r²SCAN+rVV10 and 3 in RPBE. On the face they all began from rev-vdW-DF2's spin, so one that favours another may bind it too weakly, by up to several tenths of an eV. Near or below the simulated amounts of C*, DFT's layers rebuild the face or react, so their saturation is unsure, and a real face may go on reacting.", "rev-vdW-DF2": 150.0, "r²SCAN+rVV10": 150.0, "optB88-vdW": 175.0, "RPBE": 0.0}, {"member": "O2", "note": "With shared crowding, 0 K. The precursor's own deposition leaves 50 K of rev-vdW-DF2's window if its carbon can also become graphite with no barrier. At 375 °C rev-vdW-DF2 favours solid C after Co(iPr-amd)2, by 0.69 eV an atom; and Co3O4 after O2, by 0.67 eV an atom. The model keeps such atoms on top, for another dose to remove, so a real film may be less pure, or that solid. With O2 or O3 alone, all 12 checked published processes of Co, Cu, Ni and W gave oxides, which can't grow in these cycles, so the growth of metallic Co is probably false. With no Hubbard U, rev-vdW-DF2 forms CoO from its elements with a static energy of -1.58 eV, 32% less in size than r²SCAN+rVV10's -2.33, so it may miss an oxide. As the precursor lands, a ligand already lets go of much of its hold on the metal, so its binding includes that, and its first barriers aren't those of the whole molecule. Whether a search finds such a form is partly chance, and can make similar precursors' binding differ by over 2 eV. The precursor's carbon has no sink in the model's main runs, so any that stays shuts the face, and limits the growth by assumption. A lack of deposition by the precursor alone, or a window's upper end, is therefore no sign that it's stable. In the other limit, if its carbon can also become graphite with no barrier, which may be too easy, the precursor alone first goes on depositing at 375 °C in rev-vdW-DF2. Only bare C atoms and chains become graphite, so any other fragments can jam the face, and delay that by over 100 K. CoO leaves as fast as its vapour pressure in the model allows at 650 °C in RPBE. That rate is an upper bound, and the pressure can be several powers of ten off, so any etching, onset or end of growth there is unsure. Each functional takes free Co(iPr-amd)2 at its own lowest spin, with 1 unpaired electron in rev-vdW-DF2, but 3 in r²SCAN+rVV10 and 3 in RPBE. On the face they all began from rev-vdW-DF2's spin, so one that favours another may bind it too weakly, by up to several tenths of an eV. Near or below the simulated amounts of C*, DFT's layers rebuild the face or react, so their saturation is unsure, and a real face may go on reacting.", "rev-vdW-DF2": 75.0, "r²SCAN+rVV10": 100.0, "optB88-vdW": 75.0, "RPBE": 0.0}, {"member": "O2 and then CH3OH", "note": "With shared crowding, 0 K. The precursor's own deposition leaves 50 K of rev-vdW-DF2's window if its carbon can also become graphite with no barrier. At 375 °C rev-vdW-DF2 favours solid C after Co(iPr-amd)2, by 0.71 eV an atom; and Co3O4 after O2, by 0.67 eV an atom; and C after CH3OH, by 0.52 eV an atom. The model keeps such atoms on top, for another dose to remove, so a real film may be less pure, or that solid. With no Hubbard U, rev-vdW-DF2 forms CoO from its elements with a static energy of -1.58 eV, 32% less in size than r²SCAN+rVV10's -2.33, so it may miss an oxide. As the precursor lands, a ligand already lets go of much of its hold on the metal, so its binding includes that, and its first barriers aren't those of the whole molecule. Whether a search finds such a form is partly chance, and can make similar precursors' binding differ by over 2 eV. The precursor's carbon has no sink in the model's main runs, so any that stays shuts the face, and limits the growth by assumption. A lack of deposition by the precursor alone, or a window's upper end, is therefore no sign that it's stable. In the other limit, if its carbon can also become graphite with no barrier, which may be too easy, the precursor alone first goes on depositing at 375 °C in rev-vdW-DF2. Only bare C atoms and chains become graphite, so any other fragments can jam the face, and delay that by over 100 K. CoO leaves as fast as its vapour pressure in the model allows at 650 °C in RPBE. That rate is an upper bound, and the pressure can be several powers of ten off, so any etching, onset or end of growth there is unsure. Each functional takes free Co(iPr-amd)2 at its own lowest spin, with 1 unpaired electron in rev-vdW-DF2, but 3 in r²SCAN+rVV10 and 3 in RPBE. On the face they all began from rev-vdW-DF2's spin, so one that favours another may bind it too weakly, by up to several tenths of an eV. Near or below the simulated amounts of C*, DFT's layers rebuild the face or react, so their saturation is unsure, and a real face may go on reacting.", "rev-vdW-DF2": 100.0, "r²SCAN+rVV10": 175.0, "optB88-vdW": 125.0, "RPBE": 0.0}, {"member": "O2 and then H2", "note": "With shared crowding, 150 K. The precursor's own deposition leaves 50 K of rev-vdW-DF2's window if its carbon can also become graphite with no barrier. At 375 °C rev-vdW-DF2 favours solid C after Co(iPr-amd)2, by 0.70 eV an atom; and Co3O4 after O2, by 0.67 eV an atom. The model keeps such atoms on top, for another dose to remove, so a real film may be less pure, or that solid. With no Hubbard U, rev-vdW-DF2 forms CoO from its elements with a static energy of -1.58 eV, 32% less in size than r²SCAN+rVV10's -2.33, so it may miss an oxide. As the precursor lands, a ligand already lets go of much of its hold on the metal, so its binding includes that, and its first barriers aren't those of the whole molecule. Whether a search finds such a form is partly chance, and can make similar precursors' binding differ by over 2 eV. The precursor's carbon has no sink in the model's main runs, so any that stays shuts the face, and limits the growth by assumption. A lack of deposition by the precursor alone, or a window's upper end, is therefore no sign that it's stable. In the other limit, if its carbon can also become graphite with no barrier, which may be too easy, the precursor alone first goes on depositing at 375 °C in rev-vdW-DF2. Only bare C atoms and chains become graphite, so any other fragments can jam the face, and delay that by over 100 K. CoO leaves as fast as its vapour pressure in the model allows at 650 °C in RPBE. That rate is an upper bound, and the pressure can be several powers of ten off, so any etching, onset or end of growth there is unsure. Each functional takes free Co(iPr-amd)2 at its own lowest spin, with 1 unpaired electron in rev-vdW-DF2, but 3 in r²SCAN+rVV10 and 3 in RPBE. On the face they all began from rev-vdW-DF2's spin, so one that favours another may bind it too weakly, by up to several tenths of an eV. Near or below the simulated amounts of C*, DFT's layers rebuild the face or react, so their saturation is unsure, and a real face may go on reacting.", "rev-vdW-DF2": 100.0, "r²SCAN+rVV10": 225.0, "optB88-vdW": 125.0, "RPBE": 0.0}, {"member": "O2 and then NH3", "note": "With shared crowding, 0 K. The precursor's own deposition leaves 125 K of rev-vdW-DF2's window if its carbon can also become graphite with no barrier. At 350 °C rev-vdW-DF2 favours solid C after Co(iPr-amd)2, by 0.72 eV an atom; and Co3O4 after O2, by 0.69 eV an atom; and Co3O4 after NH3, by 0.47 eV an atom. The model keeps such atoms on top, for another dose to remove, so a real film may be less pure, or that solid. With no Hubbard U, rev-vdW-DF2 forms CoO from its elements with a static energy of -1.58 eV, 32% less in size than r²SCAN+rVV10's -2.33, so it may miss an oxide. As the precursor lands, a ligand already lets go of much of its hold on the metal, so its binding includes that, and its first barriers aren't those of the whole molecule. Whether a search finds such a form is partly chance, and can make similar precursors' binding differ by over 2 eV. The precursor's carbon has no sink in the model's main runs, so any that stays shuts the face, and limits the growth by assumption. A lack of deposition by the precursor alone, or a window's upper end, is therefore no sign that it's stable. In the other limit, if its carbon can also become graphite with no barrier, which may be too easy, the precursor alone first goes on depositing at 375 °C in rev-vdW-DF2. Only bare C atoms and chains become graphite, so any other fragments can jam the face, and delay that by over 100 K. CoO leaves as fast as its vapour pressure in the model allows at 650 °C in RPBE. That rate is an upper bound, and the pressure can be several powers of ten off, so any etching, onset or end of growth there is unsure. Each functional takes free Co(iPr-amd)2 at its own lowest spin, with 1 unpaired electron in rev-vdW-DF2, but 3 in r²SCAN+rVV10 and 3 in RPBE. On the face they all began from rev-vdW-DF2's spin, so one that favours another may bind it too weakly, by up to several tenths of an eV. Near or below the simulated amounts of C*, DFT's layers rebuild the face or react, so their saturation is unsure, and a real face may go on reacting.", "rev-vdW-DF2": 150.0, "r²SCAN+rVV10": 100.0, "optB88-vdW": 150.0, "RPBE": 0.0}, {"member": "O3", "note": "With shared crowding, 0 K. The precursor's own deposition leaves 50 K of rev-vdW-DF2's window if its carbon can also become graphite with no barrier. At 375 °C rev-vdW-DF2 favours solid C after Co(iPr-amd)2, by 0.69 eV an atom; and Co3O4 after O3, by 0.79 eV an atom. The model keeps such atoms on top, for another dose to remove, so a real film may be less pure, or that solid. With O2 or O3 alone, all 12 checked published processes of Co, Cu, Ni and W gave oxides, which can't grow in these cycles, so the growth of metallic Co is probably false. With no Hubbard U, rev-vdW-DF2 forms CoO from its elements with a static energy of -1.58 eV, 32% less in size than r²SCAN+rVV10's -2.33, so it may miss an oxide. As the precursor lands, a ligand already lets go of much of its hold on the metal, so its binding includes that, and its first barriers aren't those of the whole molecule. Whether a search finds such a form is partly chance, and can make similar precursors' binding differ by over 2 eV. The precursor's carbon has no sink in the model's main runs, so any that stays shuts the face, and limits the growth by assumption. A lack of deposition by the precursor alone, or a window's upper end, is therefore no sign that it's stable. In the other limit, if its carbon can also become graphite with no barrier, which may be too easy, the precursor alone first goes on depositing at 375 °C in rev-vdW-DF2. Only bare C atoms and chains become graphite, so any other fragments can jam the face, and delay that by over 100 K. CoO leaves as fast as its vapour pressure in the model allows at 650 °C in RPBE. That rate is an upper bound, and the pressure can be several powers of ten off, so any etching, onset or end of growth there is unsure. Each functional takes free Co(iPr-amd)2 at its own lowest spin, with 1 unpaired electron in rev-vdW-DF2, but 3 in r²SCAN+rVV10 and 3 in RPBE. On the face they all began from rev-vdW-DF2's spin, so one that favours another may bind it too weakly, by up to several tenths of an eV. Near or below the simulated amounts of C*, DFT's layers rebuild the face or react, so their saturation is unsure, and a real face may go on reacting.", "rev-vdW-DF2": 75.0, "r²SCAN+rVV10": 100.0, "optB88-vdW": 75.0, "RPBE": 0.0}, {"member": "O3 and then H2", "note": "With shared crowding, 150 K. The precursor's own deposition leaves 50 K of rev-vdW-DF2's window if its carbon can also become graphite with no barrier. At 375 °C rev-vdW-DF2 favours solid C after Co(iPr-amd)2, by 0.70 eV an atom; and Co3O4 after O3, by 0.79 eV an atom. The model keeps such atoms on top, for another dose to remove, so a real film may be less pure, or that solid. With no Hubbard U, rev-vdW-DF2 forms CoO from its elements with a static energy of -1.58 eV, 32% less in size than r²SCAN+rVV10's -2.33, so it may miss an oxide. As the precursor lands, a ligand already lets go of much of its hold on the metal, so its binding includes that, and its first barriers aren't those of the whole molecule. Whether a search finds such a form is partly chance, and can make similar precursors' binding differ by over 2 eV. The precursor's carbon has no sink in the model's main runs, so any that stays shuts the face, and limits the growth by assumption. A lack of deposition by the precursor alone, or a window's upper end, is therefore no sign that it's stable. In the other limit, if its carbon can also become graphite with no barrier, which may be too easy, the precursor alone first goes on depositing at 375 °C in rev-vdW-DF2. Only bare C atoms and chains become graphite, so any other fragments can jam the face, and delay that by over 100 K. CoO leaves as fast as its vapour pressure in the model allows at 650 °C in RPBE. That rate is an upper bound, and the pressure can be several powers of ten off, so any etching, onset or end of growth there is unsure. Each functional takes free Co(iPr-amd)2 at its own lowest spin, with 1 unpaired electron in rev-vdW-DF2, but 3 in r²SCAN+rVV10 and 3 in RPBE. On the face they all began from rev-vdW-DF2's spin, so one that favours another may bind it too weakly, by up to several tenths of an eV. Near or below the simulated amounts of C*, DFT's layers rebuild the face or react, so their saturation is unsure, and a real face may go on reacting.", "rev-vdW-DF2": 100.0, "r²SCAN+rVV10": 225.0, "optB88-vdW": 125.0, "RPBE": 0.0}, {"member": "Si2H6", "note": "As the precursor lands, a ligand already lets go of much of its hold on the metal, so its binding includes that, and its first barriers aren't those of the whole molecule. Whether a search finds such a form is partly chance, and can make similar precursors' binding differ by over 2 eV. The precursor's carbon has no sink in the model's main runs, so any that stays shuts the face, and limits the growth by assumption. A lack of deposition by the precursor alone, or a window's upper end, is therefore no sign that it's stable. In the other limit, if its carbon can also become graphite with no barrier, which may be too easy, the precursor alone first goes on depositing at 375 °C in rev-vdW-DF2. Only bare C atoms and chains become graphite, so any other fragments can jam the face, and delay that by over 100 K. Each functional takes free Co(iPr-amd)2 at its own lowest spin, with 1 unpaired electron in rev-vdW-DF2, but 3 in r²SCAN+rVV10 and 3 in RPBE. On the face they all began from rev-vdW-DF2's spin, so one that favours another may bind it too weakly, by up to several tenths of an eV. Near or below the simulated amounts of C*, DFT's layers rebuild the face or react, so their saturation is unsure, and a real face may go on reacting.", "rev-vdW-DF2": 0.0, "r²SCAN+rVV10": 0.0, "optB88-vdW": 0.0, "RPBE": 0.0}, {"member": "SiH(CH3)3", "note": "As the precursor lands, a ligand already lets go of much of its hold on the metal, so its binding includes that, and its first barriers aren't those of the whole molecule. Whether a search finds such a form is partly chance, and can make similar precursors' binding differ by over 2 eV. The precursor's carbon has no sink in the model's main runs, so any that stays shuts the face, and limits the growth by assumption. A lack of deposition by the precursor alone, or a window's upper end, is therefore no sign that it's stable. In the other limit, if its carbon can also become graphite with no barrier, which may be too easy, the precursor alone first goes on depositing at 375 °C in rev-vdW-DF2. Only bare C atoms and chains become graphite, so any other fragments can jam the face, and delay that by over 100 K. Each functional takes free Co(iPr-amd)2 at its own lowest spin, with 1 unpaired electron in rev-vdW-DF2, but 3 in r²SCAN+rVV10 and 3 in RPBE. On the face they all began from rev-vdW-DF2's spin, so one that favours another may bind it too weakly, by up to several tenths of an eV. Near or below the simulated amounts of C*, DFT's layers rebuild the face or react, so their saturation is unsure, and a real face may go on reacting.", "rev-vdW-DF2": 0.0, "r²SCAN+rVV10": 0.0, "optB88-vdW": 0.0, "RPBE": 0.0}, {"member": "SiH4", "note": "As the precursor lands, a ligand already lets go of much of its hold on the metal, so its binding includes that, and its first barriers aren't those of the whole molecule. Whether a search finds such a form is partly chance, and can make similar precursors' binding differ by over 2 eV. The precursor's carbon has no sink in the model's main runs, so any that stays shuts the face, and limits the growth by assumption. A lack of deposition by the precursor alone, or a window's upper end, is therefore no sign that it's stable. In the other limit, if its carbon can also become graphite with no barrier, which may be too easy, the precursor alone first goes on depositing at 375 °C in rev-vdW-DF2. Only bare C atoms and chains become graphite, so any other fragments can jam the face, and delay that by over 100 K. Each functional takes free Co(iPr-amd)2 at its own lowest spin, with 1 unpaired electron in rev-vdW-DF2, but 3 in r²SCAN+rVV10 and 3 in RPBE. On the face they all began from rev-vdW-DF2's spin, so one that favours another may bind it too weakly, by up to several tenths of an eV. Near or below the simulated amounts of C*, DFT's layers rebuild the face or react, so their saturation is unsure, and a real face may go on reacting.", "rev-vdW-DF2": 0.0, "r²SCAN+rVV10": 0.0, "optB88-vdW": 0.0, "RPBE": 0.0}, {"member": "Zn(C2H5)2", "note": "As the precursor lands, a ligand already lets go of much of its hold on the metal, so its binding includes that, and its first barriers aren't those of the whole molecule. Whether a search finds such a form is partly chance, and can make similar precursors' binding differ by over 2 eV. The precursor's carbon has no sink in the model's main runs, so any that stays shuts the face, and limits the growth by assumption. A lack of deposition by the precursor alone, or a window's upper end, is therefore no sign that it's stable. In the other limit, if its carbon can also become graphite with no barrier, which may be too easy, the precursor alone first goes on depositing at 375 °C in rev-vdW-DF2. Only bare C atoms and chains become graphite, so any other fragments can jam the face, and delay that by over 100 K. Zn leaves as fast as its vapour pressure in the model allows at 50 to 125 °C in rev-vdW-DF2; 200 to 650 °C in r²SCAN+rVV10; 50 to 125 °C in optB88-vdW. That rate is an upper bound, and the pressure can be several powers of ten off, so any etching, onset or end of growth there is unsure. Each functional takes free Co(iPr-amd)2 at its own lowest spin, with 1 unpaired electron in rev-vdW-DF2, but 3 in r²SCAN+rVV10 and 3 in RPBE. On the face they all began from rev-vdW-DF2's spin, so one that favours another may bind it too weakly, by up to several tenths of an eV. Near or below the simulated amounts of C*, DFT's layers rebuild the face or react, so their saturation is unsure, and a real face may go on reacting.", "rev-vdW-DF2": 0.0, "r²SCAN+rVV10": 0.0, "optB88-vdW": 0.0, "RPBE": 0.0}, {"member": "chd", "note": "As the precursor lands, a ligand already lets go of much of its hold on the metal, so its binding includes that, and its first barriers aren't those of the whole molecule. Whether a search finds such a form is partly chance, and can make similar precursors' binding differ by over 2 eV. The precursor's carbon has no sink in the model's main runs, so any that stays shuts the face, and limits the growth by assumption. A lack of deposition by the precursor alone, or a window's upper end, is therefore no sign that it's stable. In the other limit, if its carbon can also become graphite with no barrier, which may be too easy, the precursor alone first goes on depositing at 375 °C in rev-vdW-DF2. Only bare C atoms and chains become graphite, so any other fragments can jam the face, and delay that by over 100 K. Each functional takes free Co(iPr-amd)2 at its own lowest spin, with 1 unpaired electron in rev-vdW-DF2, but 3 in r²SCAN+rVV10 and 3 in RPBE. On the face they all began from rev-vdW-DF2's spin, so one that favours another may bind it too weakly, by up to several tenths of an eV. Near or below the simulated amounts of C*, DFT's layers rebuild the face or react, so their saturation is unsure, and a real face may go on reacting.", "rev-vdW-DF2": 0.0, "r²SCAN+rVV10": 0.0, "optB88-vdW": 0.0, "RPBE": 0.0}], "agreement": {"margin": 25.0, "all methods but RPBE": {"on_each_member's_sign": {"agree": 14, "disagree": 0, "too_close_to_tell": 15}, "on_each_pair's_order": {"agree": 206, "disagree": 22, "too_close_to_tell": 178}}, "all methods": {"on_each_member's_sign": {"agree": 0, "disagree": 0, "too_close_to_tell": 29}, "on_each_pair's_order": {"agree": 0, "disagree": 22, "too_close_to_tell": 384}}, "r²SCAN+rVV10 against rev-vdW-DF2": {"on_each_member's_sign": {"agree": 14, "disagree": 0, "too_close_to_tell": 15}, "on_each_pair's_order": {"agree": 207, "disagree": 15, "too_close_to_tell": 184}, "mean_difference": 5.17, "mean_absolute_difference_as_percent_of_the_mean_size": 43.1, "mean_absolute_difference_in_changes_between_members_as_percent_of_their_mean_size": 66.7}, "optB88-vdW against rev-vdW-DF2": {"on_each_member's_sign": {"agree": 15, "disagree": 0, "too_close_to_tell": 14}, "on_each_pair's_order": {"agree": 248, "disagree": 0, "too_close_to_tell": 158}, "mean_difference": 9.48, "mean_absolute_difference_as_percent_of_the_mean_size": 16.9, "mean_absolute_difference_in_changes_between_members_as_percent_of_their_mean_size": 22.2}, "RPBE against rev-vdW-DF2": {"on_each_member's_sign": {"agree": 0, "disagree": 0, "too_close_to_tell": 29}, "on_each_pair's_order": {"agree": 0, "disagree": 0, "too_close_to_tell": 406}, "mean_difference": -56.0, "mean_absolute_difference_as_percent_of_the_mean_size": 100.0, "mean_absolute_difference_in_changes_between_members_as_percent_of_their_mean_size": 100.0}}}]}